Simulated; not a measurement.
{"series": "Thermal ALD on Ru(10-15) with O3", "what_changes": "the metal's precursor", "about": "These values are gathered from the members' own records, and the series may have further members that aren't given here. A pair of members is compared in the methods that have both. The methods disagree on it if two put it in opposite orders, each by more than any stated margin, and it's otherwise too close to tell if one is within that margin. Signs are counted likewise. A percentage is null where the mean size is within the margin. Agreement between methods doesn't show that they're right.", "quantities": [{"quantity": "the lowest temperature at which the film grows, limited or not, in K", "methods_and_checks": ["Our own mean-field simulations of thermal ALD on one face of the film, every 25 °C from 50 to 650 °C, with rate constants from plane-wave DFT: rev-vdW-DF2's structures and vibrations, and each functional's single points. Doses are 10 Pa of the precursor for 2 s and 100 Pa of each co-reactant for 10 s. optB88-vdW is close kin to rev-vdW-DF2, and RPBE has no dispersion, which can give a molecule a false barrier to landing. The model has only the film's own surface and buries free carbon only where a quantity says so, so it can miss the decomposition that ends a real window. It assumes that by-products never return, so that an uphill cycle can run, that a dose of Si or B limits itself, and that just one layer of a compound film can react in a cycle, and mixes freely. It also assumes that H and a co-reactant's own species don't crowd the precursor's, though in DFT's layers they do. Many windows rest on that, so a note gives rev-vdW-DF2's value with shared crowding where it differs. Each cycle has its own list of steps, whose choice can change a carbon-bearing precursor's growth hundreds of times, and decide whether there is any. A full layer can jam, since a step's products need their whole size in it, which can give a false lack of growth. Growth can be very sensitive to those sizes: making one residue 7% smaller cut one cycle's a hundredfold, and giving fragments that differ only in H their own sizes, in place of one, moved some onsets by over 200 K, in several functionals alike. Growth counts as the film's where it's near its composition, the precursor doesn't go on depositing with its residues, and no one foreign solid stays favoured, with over one atom a nm² of its foreign elements on the face, through all the doses (in unlimited growth, the precursor's) of the last cycle, or of most of the last ones where they swing. One usually is after some dose, so a real film may be impure. Growth doesn't count as self-limited where a longer dose of the precursor, or of a co-reactant with Al or Zn, was found to raise the deposit steeply, to several layers. All four functionals put every checked deposition from a halide, a carbonyl or RuO4 too far uphill, by about half of its enthalpy's mean size, so a lack of growth, or etching, may be false even where they agree. This model missed our pass mark against published processes (70% of each outcome right, and temperatures within 50 K, better than guessing their median and 75% in order). So did an earlier version, whose cases guided its changes. It ran at its own doses, on flat faces, and is fitted to no case, but wasn't built blind to any. Growth counted, self-limited or not, at any temperature that the paper tried, unless one foreign solid stayed favoured. The figures are rev-vdW-DF2's. Its new cases are too few for a pass. Of 6 processes that grew the metal, it grew it in 3, but all of those are just old cases with one more dose. In 6 that grew an oxide or a nitride, it grew no metal, but nothing else either. For 7 precursors, its temperatures of decomposition were a mean 219 K from the published ones (42% of the absolute temperature; +162 K with its sign), or 120 K (23%; +40 K) if their carbon can become graphite, against 85 K for guessing their median. Many of the published ones are only upper bounds, and one is disputed. On the old cases, which are no test of the changes, it grew the metal in 19 of the 24 that did (RPBE in 4, and rev-vdW-DF2 in 2 if every adsorbate crowds every other), and wrongly in 3 of the 11 that didn't. It was off by 78 K (16%; +58 K) in 18 lowest reported temperatures of growth, against 47 K for guessing, and by 267 K (50%; +255 K) in 8 of decomposition, or 126 K (24%; +37 K) with graphite, against 86 K. Temperatures outside 50 to 650 °C count as those ends, and without graphite 9 of the 15 precursors didn't decompose below 650 °C. Most of the processes that grew the metal burn the ligands of Ru, Rh or Ir, and none confirms the model's growth from a chloride, or of a silicide or an aluminide. The model also missed our pass mark on published processes for Co, Cu, Ni, Pt, W and four nitrides, with no silicide or aluminide among them. They were listed beforehand, but the model was then changed after runs on closely related cycles, and a few weren't calculated. In rev-vdW-DF2 it grew the metal in 13 of 15 that did (7 if every adsorbate crowds every other, and 4 in RPBE), though two of those were only a Cu precursor's own decomposition. The count stayed at 13 until more of nitrogen's steps were added, which made it 14, but that came after these results had been seen, so the gain is no test. It grew the metal in just 2 of 12 more that had been set aside as poorer tests. It grew a conducting nitride in 2 of 10 that did, and only from 450 °C. Of 28 that gave an oxide, another nitride or nothing, it wrongly grew the conductor in 11 (4 with that crowding), and nothing in 14. With O₂ or O₃ as the only co-reactant, all 12 processes of Co, Cu, Ni and W really gave oxides, but it gave the metal in 7. It was off by a mean 122 K (23% of the absolute temperature; +89 K with its sign) in 11 lowest reported temperatures of growth, most of all on the nitrides, against 79 K for guessing their median. In 11 temperatures of decomposition, many only bounds and none on Cu or Ni, it was off by 264 K (51%; +264 K), or 135 K (26%; +84 K) with graphite, against 66 K. Those figures count as 650 °C the 2 that didn't grow below that, and the 7 that didn't decompose (1 with graphite)."], "members": [{"member": "Ru(C2H5)Cp(CO)2", "note": "At 300 °C rev-vdW-DF2 favours solid C after Ru(C2H5)Cp(CO)2, by 0.06 eV an atom; and RuO2 after O3, by 0.68 eV an atom. The model keeps such atoms on top, for another dose to remove, so a real film may be less pure, or that solid. In the model all sites are alike, and each fragment and top has the best place that was found, so on this face every site can act as the step's edge, and the terraces have no paths of their own. As the precursor lands, a ligand already lets go of much of its hold on the metal, so its binding includes that, and its first barriers aren't those of the whole molecule. Whether a search finds such a form is partly chance, and can make similar precursors' binding differ by over 2 eV. The precursor's carbon has no sink in the model's main runs, so any that stays shuts the face, and limits the growth by assumption. A lack of deposition by the precursor alone, or a window's upper end, is therefore no sign that it's stable. In the other limit, if its carbon can also become graphite with no barrier, which may be too easy, the precursor alone first goes on depositing at 300 °C in rev-vdW-DF2. Only bare C atoms and chains become graphite, so any other fragments can jam the face, and delay that by over 100 K. RuO2 or RuO3 leaves as fast as its vapour pressure in the model allows at 550 to 650 °C in rev-vdW-DF2; 600 to 650 °C in r²SCAN+rVV10; 525 to 650 °C in optB88-vdW; 400 to 600 °C in RPBE. That rate is an upper bound, and the pressure can be several powers of ten off, so any etching, onset or end of growth there is unsure. Up to 400 °C the film is etched as RuO4 in only some functionals (275 to 400 °C in RPBE), so that may be their error. Near or below the simulated amounts of O*, DFT's layers rebuild the face or react, so their saturation is unsure, and a real face may go on reacting.", "rev-vdW-DF2": 448.0, "r²SCAN+rVV10": 473.0, "RPBE": 473.0}, {"member": "Ru(C6H6)(chd)", "note": "With shared crowding, none. How much of it would form wasn't calculated. At 275 °C rev-vdW-DF2 favours solid RuO2 after O3, by 0.70 eV an atom. The model keeps such atoms on top, for another dose to remove, so a real film may be less pure, or that solid. At 300 °C in optB88-vdW the deposit rises in step with the precursor's dose, though the precursor alone deposits almost nothing. That run has only the shared steps, and may crowd the precursor's own O, N or Si differently, so either result may be false. In the model all sites are alike, and each fragment and top has the best place that was found, so on this face every site can act as the step's edge, and the terraces have no paths of their own. As the precursor lands, a ligand already lets go of much of its hold on the metal, so its binding includes that, and its first barriers aren't those of the whole molecule. Whether a search finds such a form is partly chance, and can make similar precursors' binding differ by over 2 eV. The precursor's carbon has no sink in the model's main runs, so any that stays shuts the face, and limits the growth by assumption. A lack of deposition by the precursor alone, or a window's upper end, is therefore no sign that it's stable. In the other limit, if its carbon can also become graphite with no barrier, which may be too easy, the precursor alone first goes on depositing at 300 °C in rev-vdW-DF2. Only bare C atoms and chains become graphite, so any other fragments can jam the face, and delay that by over 100 K. RuO2 or RuO3 leaves as fast as its vapour pressure in the model allows at 550 to 650 °C in rev-vdW-DF2; 600 to 650 °C in r²SCAN+rVV10; 525 to 650 °C in optB88-vdW; 400 to 600 °C in RPBE. That rate is an upper bound, and the pressure can be several powers of ten off, so any etching, onset or end of growth there is unsure. Growth counts as self-limited at 500 °C in rev-vdW-DF2; 550 °C in r²SCAN+rVV10; 500 to 525 °C in optB88-vdW, though it's unlimited at a lower temperature. Only thresholds tell the two apart, so it may still rise in step with the dose. At 275 °C in optB88-vdW the cycles don't settle, but swing, and their mean is given. Such swings need the model's uniform layer, and may not be real. Up to 400 °C the film is etched as RuO4 in only some functionals (300 to 400 °C in RPBE), so that may be their error. Near or below the simulated amounts of O*, DFT's layers rebuild the face or react, so their saturation is unsure, and a real face may go on reacting.", "r²SCAN+rVV10": 598.0, "RPBE": 473.0}, {"member": "Ru(CH2CHCHCH2)(PhEt)", "note": "With shared crowding, none. How much of it would form wasn't calculated. At 250 °C rev-vdW-DF2 favours solid C after Ru(CH2CHCHCH2)(PhEt), by 0.44 eV an atom; and RuO2 after O3, by 0.72 eV an atom. The model keeps such atoms on top, for another dose to remove, so a real film may be less pure, or that solid. In the model all sites are alike, and each fragment and top has the best place that was found, so on this face every site can act as the step's edge, and the terraces have no paths of their own. As the precursor lands, a ligand already lets go of much of its hold on the metal, so its binding includes that, and its first barriers aren't those of the whole molecule. Whether a search finds such a form is partly chance, and can make similar precursors' binding differ by over 2 eV. The precursor's carbon has no sink in the model's main runs, so any that stays shuts the face, and limits the growth by assumption. A lack of deposition by the precursor alone, or a window's upper end, is therefore no sign that it's stable. In the other limit, if its carbon can also become graphite with no barrier, which may be too easy, the precursor alone first goes on depositing at 625 °C in rev-vdW-DF2. Only bare C atoms and chains become graphite, so any other fragments can jam the face, and delay that by over 100 K. RuO2 or RuO3 leaves as fast as its vapour pressure in the model allows at 550 to 650 °C in rev-vdW-DF2; 600 to 650 °C in r²SCAN+rVV10; 525 to 650 °C in optB88-vdW; 400 to 600 °C in RPBE. That rate is an upper bound, and the pressure can be several powers of ten off, so any etching, onset or end of growth there is unsure. Growth counts as self-limited at 400 to 500 °C in rev-vdW-DF2; 375 to 525 °C in r²SCAN+rVV10; 525 °C in optB88-vdW, though it's unlimited at a lower temperature. Only thresholds tell the two apart, so it may still rise in step with the dose. Up to 400 °C the film is etched as RuO4 in only some functionals (200 and 325 to 400 °C in RPBE), so that may be their error. Near or below the simulated amounts of O*, DFT's layers rebuild the face or react, so their saturation is unsure, and a real face may go on reacting.", "rev-vdW-DF2": 448.0, "r²SCAN+rVV10": 473.0, "RPBE": 498.0}, {"member": "Ru(EtCp)(dmpd)", "note": "With shared crowding, 673 K. At 300 °C rev-vdW-DF2 favours solid C after Ru(EtCp)(dmpd), by 0.08 eV an atom; and RuO2 after O3, by 0.68 eV an atom. The model keeps such atoms on top, for another dose to remove, so a real film may be less pure, or that solid. In the model all sites are alike, and each fragment and top has the best place that was found, so on this face every site can act as the step's edge, and the terraces have no paths of their own. As the precursor lands, a ligand already lets go of much of its hold on the metal, so its binding includes that, and its first barriers aren't those of the whole molecule. Whether a search finds such a form is partly chance, and can make similar precursors' binding differ by over 2 eV. The precursor's carbon has no sink in the model's main runs, so any that stays shuts the face, and limits the growth by assumption. A lack of deposition by the precursor alone, or a window's upper end, is therefore no sign that it's stable. In the other limit, if its carbon can also become graphite with no barrier, which may be too easy, the precursor alone first goes on depositing at 275 °C in rev-vdW-DF2. Only bare C atoms and chains become graphite, so any other fragments can jam the face, and delay that by over 100 K. RuO2 or RuO3 leaves as fast as its vapour pressure in the model allows at 550 to 650 °C in rev-vdW-DF2; 600 to 650 °C in r²SCAN+rVV10; 525 to 650 °C in optB88-vdW; 400 to 600 °C in RPBE. That rate is an upper bound, and the pressure can be several powers of ten off, so any etching, onset or end of growth there is unsure. Up to 400 °C the film is etched as RuO4 in only some functionals (250 to 400 °C in RPBE), so that may be their error. Near or below the simulated amounts of O*, DFT's layers rebuild the face or react, so their saturation is unsure, and a real face may go on reacting.", "rev-vdW-DF2": 448.0, "r²SCAN+rVV10": 473.0, "RPBE": 448.0}, {"member": "Ru(EtCp)2", "note": "None up to 923 K in RPBE. With shared crowding, none. At 300 °C rev-vdW-DF2 favours solid RuO2 after O3, by 0.68 eV an atom. The model keeps such atoms on top, for another dose to remove, so a real film may be less pure, or that solid. In the model all sites are alike, and each fragment and top has the best place that was found, so on this face every site can act as the step's edge, and the terraces have no paths of their own. As the precursor lands, a ligand already lets go of much of its hold on the metal, so its binding includes that, and its first barriers aren't those of the whole molecule. Whether a search finds such a form is partly chance, and can make similar precursors' binding differ by over 2 eV. The precursor's carbon has no sink in the model's main runs, so any that stays shuts the face, and limits the growth by assumption. A lack of deposition by the precursor alone, or a window's upper end, is therefore no sign that it's stable. In the other limit, if its carbon can also become graphite with no barrier, which may be too easy, the precursor alone first goes on depositing at 300 °C in rev-vdW-DF2. Only bare C atoms and chains become graphite, so any other fragments can jam the face, and delay that by over 100 K. RuO2 or RuO3 leaves as fast as its vapour pressure in the model allows at 550 to 650 °C in rev-vdW-DF2; 600 to 650 °C in r²SCAN+rVV10; 525 to 650 °C in optB88-vdW; 400 to 600 °C in RPBE. That rate is an upper bound, and the pressure can be several powers of ten off, so any etching, onset or end of growth there is unsure. Up to 400 °C the film is etched as RuO4 in only some functionals (200 to 400 °C in RPBE), so that may be their error. Near or below the simulated amounts of O*, DFT's layers rebuild the face or react, so their saturation is unsure, and a real face may go on reacting.", "rev-vdW-DF2": 448.0, "r²SCAN+rVV10": 473.0}, {"member": "Ru(Me-amd)2(CO)2", "note": "With shared crowding, none. The cycles already deposit from 373 K in optB88-vdW (solid C), and only the favouring of that solid keeps this from counting. How much of it would form wasn't calculated. At 325 °C rev-vdW-DF2 favours solid RuO2 after O3, by 0.66 eV an atom. The model keeps such atoms on top, for another dose to remove, so a real film may be less pure, or that solid. In the model all sites are alike, and each fragment and top has the best place that was found, so on this face every site can act as the step's edge, and the terraces have no paths of their own. As the precursor lands, a ligand already lets go of much of its hold on the metal, so its binding includes that, and its first barriers aren't those of the whole molecule. Whether a search finds such a form is partly chance, and can make similar precursors' binding differ by over 2 eV. The precursor's carbon has no sink in the model's main runs, so any that stays shuts the face, and limits the growth by assumption. A lack of deposition by the precursor alone, or a window's upper end, is therefore no sign that it's stable. In the other limit, if its carbon can also become graphite with no barrier, which may be too easy, the precursor alone first goes on depositing at 125 °C in rev-vdW-DF2. Only bare C atoms and chains become graphite, so any other fragments can jam the face, and delay that by over 100 K. RuO2 or RuO3 leaves as fast as its vapour pressure in the model allows at 550 to 650 °C in rev-vdW-DF2; 600 to 650 °C in r²SCAN+rVV10; 525 to 650 °C in optB88-vdW; 400 to 600 °C in RPBE. That rate is an upper bound, and the pressure can be several powers of ten off, so any etching, onset or end of growth there is unsure. Growth counts as self-limited at 125 and 250 to 525 °C in optB88-vdW, though it's unlimited at a lower temperature. Only thresholds tell the two apart, so it may still rise in step with the dose. At 125 °C in optB88-vdW the cycles don't settle, but swing, and their mean is given. Such swings need the model's uniform layer, and may not be real. Up to 400 °C the film is etched as RuO4 in only some functionals (300 to 400 °C in RPBE), so that may be their error. Near or below the simulated amounts of O*, DFT's layers rebuild the face or react, so their saturation is unsure, and a real face may go on reacting.", "rev-vdW-DF2": 498.0, "r²SCAN+rVV10": 498.0, "RPBE": 473.0}, {"member": "Ru(PhEt)(chd)", "note": "With shared crowding, none. At 275 °C, in most or all of the last cycles, rev-vdW-DF2 favours solid RuO2 after O3, by 0.70 eV an atom. The model keeps such atoms on top, for another dose to remove, so a real film may be less pure, or that solid. In the model all sites are alike, and each fragment and top has the best place that was found, so on this face every site can act as the step's edge, and the terraces have no paths of their own. As the precursor lands, a ligand already lets go of much of its hold on the metal, so its binding includes that, and its first barriers aren't those of the whole molecule. Whether a search finds such a form is partly chance, and can make similar precursors' binding differ by over 2 eV. The precursor's carbon has no sink in the model's main runs, so any that stays shuts the face, and limits the growth by assumption. A lack of deposition by the precursor alone, or a window's upper end, is therefore no sign that it's stable. In the other limit, if its carbon can also become graphite with no barrier, which may be too easy, the precursor alone first goes on depositing at 275 °C in rev-vdW-DF2. Only bare C atoms and chains become graphite, so any other fragments can jam the face, and delay that by over 100 K. RuO2 or RuO3 leaves as fast as its vapour pressure in the model allows at 550 to 650 °C in rev-vdW-DF2; 600 to 650 °C in r²SCAN+rVV10; 525 to 650 °C in optB88-vdW; 400 to 600 °C in RPBE. That rate is an upper bound, and the pressure can be several powers of ten off, so any etching, onset or end of growth there is unsure. At 275 °C in rev-vdW-DF2; 275 °C in r²SCAN+rVV10; 225 °C in RPBE the cycles don't settle, but swing, and their mean is given. Such swings need the model's uniform layer, and may not be real. Up to 400 °C the film is etched as RuO4 in only some functionals (350 to 400 °C in RPBE), so that may be their error. Near or below the simulated amounts of O*, DFT's layers rebuild the face or react, so their saturation is unsure, and a real face may go on reacting.", "RPBE": 473.0}, {"member": "Ru(acac)2(CO)2", "note": "With shared crowding, none. At 325 °C rev-vdW-DF2 favours solid C after Ru(acac)2(CO)2, by 0.51 eV an atom; and RuO2 after O3, by 0.66 eV an atom. The model keeps such atoms on top, for another dose to remove, so a real film may be less pure, or that solid. In the model all sites are alike, and each fragment and top has the best place that was found, so on this face every site can act as the step's edge, and the terraces have no paths of their own. The precursor's carbon has no sink in the model's main runs, so any that stays shuts the face, and limits the growth by assumption. A lack of deposition by the precursor alone, or a window's upper end, is therefore no sign that it's stable. In the other limit, if its carbon can also become graphite with no barrier, which may be too easy, the precursor alone first goes on depositing at 250 °C in rev-vdW-DF2. Only bare C atoms and chains become graphite, so any other fragments can jam the face, and delay that by over 100 K. RuO2 or RuO3 leaves as fast as its vapour pressure in the model allows at 550 to 650 °C in rev-vdW-DF2; 600 to 650 °C in r²SCAN+rVV10; 525 to 650 °C in optB88-vdW; 400 to 600 °C in RPBE. That rate is an upper bound, and the pressure can be several powers of ten off, so any etching, onset or end of growth there is unsure. Up to 400 °C the film is etched as RuO4 in only some functionals (250 to 400 °C in RPBE), so that may be their error. Near or below the simulated amounts of O*, DFT's layers rebuild the face or react, so their saturation is unsure, and a real face may go on reacting.", "rev-vdW-DF2": 498.0, "r²SCAN+rVV10": 448.0, "RPBE": 448.0}, {"member": "Ru(acac)3", "note": "With shared crowding, none. At 300 °C rev-vdW-DF2 favours solid C after Ru(acac)3, by 0.52 eV an atom; and RuO2 after O3, by 0.68 eV an atom. The model keeps such atoms on top, for another dose to remove, so a real film may be less pure, or that solid. In the model all sites are alike, and each fragment and top has the best place that was found, so on this face every site can act as the step's edge, and the terraces have no paths of their own. As the precursor lands, a ligand already lets go of much of its hold on the metal, so its binding includes that, and its first barriers aren't those of the whole molecule. Whether a search finds such a form is partly chance, and can make similar precursors' binding differ by over 2 eV. The precursor's carbon has no sink in the model's main runs, so any that stays shuts the face, and limits the growth by assumption. A lack of deposition by the precursor alone, or a window's upper end, is therefore no sign that it's stable. In the other limit, if its carbon can also become graphite with no barrier, which may be too easy, the precursor alone first goes on depositing at 250 °C in rev-vdW-DF2. Only bare C atoms and chains become graphite, so any other fragments can jam the face, and delay that by over 100 K. RuO2 or RuO3 leaves as fast as its vapour pressure in the model allows at 550 to 650 °C in rev-vdW-DF2; 600 to 650 °C in r²SCAN+rVV10; 525 to 650 °C in optB88-vdW; 400 to 600 °C in RPBE. That rate is an upper bound, and the pressure can be several powers of ten off, so any etching, onset or end of growth there is unsure. Up to 400 °C the film is etched as RuO4 in only some functionals (250 to 400 °C in RPBE), so that may be their error. Near or below the simulated amounts of O*, DFT's layers rebuild the face or react, so their saturation is unsure, and a real face may go on reacting.", "rev-vdW-DF2": 473.0, "r²SCAN+rVV10": 423.0, "RPBE": 448.0}, {"member": "Ru(chd)(CO)3", "note": "None up to 923 K in optB88-vdW. Perhaps lower in rev-vdW-DF2 and RPBE. With shared crowding, none. The cycles already deposit from 348 K in optB88-vdW (solid C), and only the favouring of that solid keeps this from counting. How much of it would form wasn't calculated. At 50 °C rev-vdW-DF2 favours solid C after Ru(chd)(CO)3, by 0.05 eV an atom; and RuO2 after O3, by 0.89 eV an atom. The model keeps such atoms on top, for another dose to remove, so a real film may be less pure, or that solid. In the model all sites are alike, and each fragment and top has the best place that was found, so on this face every site can act as the step's edge, and the terraces have no paths of their own. As the precursor lands, a ligand already lets go of much of its hold on the metal, so its binding includes that, and its first barriers aren't those of the whole molecule. Whether a search finds such a form is partly chance, and can make similar precursors' binding differ by over 2 eV. The precursor's carbon has no sink in the model's main runs, so any that stays shuts the face, and limits the growth by assumption. A lack of deposition by the precursor alone, or a window's upper end, is therefore no sign that it's stable. In the other limit, if its carbon can also become graphite with no barrier, which may be too easy, the precursor alone first goes on depositing at 50 °C in rev-vdW-DF2. Only bare C atoms and chains become graphite, so any other fragments can jam the face, and delay that by over 100 K. RuO2 or RuO3 leaves as fast as its vapour pressure in the model allows at 550 to 650 °C in rev-vdW-DF2; 600 to 650 °C in r²SCAN+rVV10; 525 to 650 °C in optB88-vdW; 400 to 600 °C in RPBE. That rate is an upper bound, and the pressure can be several powers of ten off, so any etching, onset or end of growth there is unsure. Near or below the simulated amounts of O*, DFT's layers rebuild the face or react, so their saturation is unsure, and a real face may go on reacting.", "r²SCAN+rVV10": 348.0}, {"member": "Ru(cymene)(chd)", "note": "With shared crowding, none. How much of it would form wasn't calculated. At 350 °C, in most or all of the last cycles, rev-vdW-DF2 favours solid C after Ru(cymene)(chd), by 0.05 eV an atom; and RuO2 after O3, by 0.64 eV an atom. The model keeps such atoms on top, for another dose to remove, so a real film may be less pure, or that solid. In the model all sites are alike, and each fragment and top has the best place that was found, so on this face every site can act as the step's edge, and the terraces have no paths of their own. As the precursor lands, a ligand already lets go of much of its hold on the metal, so its binding includes that, and its first barriers aren't those of the whole molecule. Whether a search finds such a form is partly chance, and can make similar precursors' binding differ by over 2 eV. The precursor's carbon has no sink in the model's main runs, so any that stays shuts the face, and limits the growth by assumption. A lack of deposition by the precursor alone, or a window's upper end, is therefore no sign that it's stable. In the other limit, if its carbon can also become graphite with no barrier, which may be too easy, the precursor alone first goes on depositing at 225 °C in rev-vdW-DF2. Only bare C atoms and chains become graphite, so any other fragments can jam the face, and delay that by over 100 K. RuO2 or RuO3 leaves as fast as its vapour pressure in the model allows at 550 to 650 °C in rev-vdW-DF2; 600 to 650 °C in r²SCAN+rVV10; 525 to 650 °C in optB88-vdW; 400 to 600 °C in RPBE. That rate is an upper bound, and the pressure can be several powers of ten off, so any etching, onset or end of growth there is unsure. Growth counts as self-limited at 550 °C in rev-vdW-DF2, though it's unlimited at a lower temperature. Only thresholds tell the two apart, so it may still rise in step with the dose. Up to 400 °C the film is etched as RuO4 in only some functionals (200 °C in RPBE), so that may be their error. Near or below the simulated amounts of O*, DFT's layers rebuild the face or react, so their saturation is unsure, and a real face may go on reacting.", "rev-vdW-DF2": 623.0, "r²SCAN+rVV10": 598.0, "RPBE": 498.0}, {"member": "Ru(dmbd)(CO)3", "note": "With shared crowding, none. How much of it would form wasn't calculated. At 300 °C rev-vdW-DF2 favours solid C after Ru(dmbd)(CO)3, by 0.77 eV an atom; and RuO2 after O3, by 0.68 eV an atom. The model keeps such atoms on top, for another dose to remove, so a real film may be less pure, or that solid. In the model all sites are alike, and each fragment and top has the best place that was found, so on this face every site can act as the step's edge, and the terraces have no paths of their own. As the precursor lands, a ligand already lets go of much of its hold on the metal, so its binding includes that, and its first barriers aren't those of the whole molecule. Whether a search finds such a form is partly chance, and can make similar precursors' binding differ by over 2 eV. The precursor's carbon has no sink in the model's main runs, so any that stays shuts the face, and limits the growth by assumption. A lack of deposition by the precursor alone, or a window's upper end, is therefore no sign that it's stable. In the other limit, if its carbon can also become graphite with no barrier, which may be too easy, the precursor alone first goes on depositing at 200 °C in rev-vdW-DF2. Only bare C atoms and chains become graphite, so any other fragments can jam the face, and delay that by over 100 K. RuO2 or RuO3 leaves as fast as its vapour pressure in the model allows at 550 to 650 °C in rev-vdW-DF2; 600 to 650 °C in r²SCAN+rVV10; 525 to 650 °C in optB88-vdW; 400 to 600 °C in RPBE. That rate is an upper bound, and the pressure can be several powers of ten off, so any etching, onset or end of growth there is unsure. Growth counts as self-limited at 275 °C in RPBE, though it's unlimited at a lower temperature. Only thresholds tell the two apart, so it may still rise in step with the dose. At 175 °C in rev-vdW-DF2; 200 °C in r²SCAN+rVV10; 175 °C in optB88-vdW the cycles don't settle, but swing, and their mean is given. Such swings need the model's uniform layer, and may not be real. Up to 400 °C the film is etched as RuO4 in only some functionals (300 to 400 °C in RPBE), so that may be their error. Near or below the simulated amounts of O*, DFT's layers rebuild the face or react, so their saturation is unsure, and a real face may go on reacting.", "rev-vdW-DF2": 373.0, "r²SCAN+rVV10": 498.0}, {"member": "Ru(dmpd)2", "note": "With shared crowding, none. How much of it would form wasn't calculated. At 300 °C rev-vdW-DF2 favours solid C after Ru(dmpd)2, by 0.64 eV an atom; and RuO2 after O3, by 0.68 eV an atom. The model keeps such atoms on top, for another dose to remove, so a real film may be less pure, or that solid. In the model all sites are alike, and each fragment and top has the best place that was found, so on this face every site can act as the step's edge, and the terraces have no paths of their own. As the precursor lands, a ligand already lets go of much of its hold on the metal, so its binding includes that, and its first barriers aren't those of the whole molecule. Whether a search finds such a form is partly chance, and can make similar precursors' binding differ by over 2 eV. The precursor's carbon has no sink in the model's main runs, so any that stays shuts the face, and limits the growth by assumption. A lack of deposition by the precursor alone, or a window's upper end, is therefore no sign that it's stable. In the other limit, if its carbon can also become graphite with no barrier, which may be too easy, the precursor alone first goes on depositing at 175 °C in rev-vdW-DF2. Only bare C atoms and chains become graphite, so any other fragments can jam the face, and delay that by over 100 K. RuO2 or RuO3 leaves as fast as its vapour pressure in the model allows at 550 to 650 °C in rev-vdW-DF2; 600 to 650 °C in r²SCAN+rVV10; 525 to 650 °C in optB88-vdW; 400 to 600 °C in RPBE. That rate is an upper bound, and the pressure can be several powers of ten off, so any etching, onset or end of growth there is unsure. Up to 400 °C the film is etched as RuO4 in only some functionals (275 to 400 °C in RPBE), so that may be their error. Near or below the simulated amounts of O*, DFT's layers rebuild the face or react, so their saturation is unsure, and a real face may go on reacting.", "rev-vdW-DF2": 448.0, "r²SCAN+rVV10": 473.0, "RPBE": 423.0}, {"member": "Ru(tmm)(CO)3", "note": "With shared crowding, 748 K. At 275 °C rev-vdW-DF2 favours solid C after Ru(tmm)(CO)3, by 0.94 eV an atom; and RuO2 after O3, by 0.70 eV an atom. The model keeps such atoms on top, for another dose to remove, so a real film may be less pure, or that solid. In the model all sites are alike, and each fragment and top has the best place that was found, so on this face every site can act as the step's edge, and the terraces have no paths of their own. As the precursor lands, a ligand already lets go of much of its hold on the metal, so its binding includes that, and its first barriers aren't those of the whole molecule. Whether a search finds such a form is partly chance, and can make similar precursors' binding differ by over 2 eV. The precursor's carbon has no sink in the model's main runs, so any that stays shuts the face, and limits the growth by assumption. A lack of deposition by the precursor alone, or a window's upper end, is therefore no sign that it's stable. In the other limit, if its carbon can also become graphite with no barrier, which may be too easy, the precursor alone first goes on depositing at 125 °C in rev-vdW-DF2. Only bare C atoms and chains become graphite, so any other fragments can jam the face, and delay that by over 100 K. RuO2 or RuO3 leaves as fast as its vapour pressure in the model allows at 550 to 650 °C in rev-vdW-DF2; 600 to 650 °C in r²SCAN+rVV10; 525 to 650 °C in optB88-vdW; 400 to 600 °C in RPBE. That rate is an upper bound, and the pressure can be several powers of ten off, so any etching, onset or end of growth there is unsure. Up to 400 °C the film is etched as RuO4 in only some functionals (275 to 400 °C in RPBE), so that may be their error. Near or below the simulated amounts of O*, DFT's layers rebuild the face or react, so their saturation is unsure, and a real face may go on reacting.", "RPBE": 473.0}, {"member": "RuCp2", "note": "With shared crowding, none. At 300 °C rev-vdW-DF2 favours solid C after RuCp2, by 0.05 eV an atom; and RuO2 after O3, by 0.68 eV an atom. The model keeps such atoms on top, for another dose to remove, so a real film may be less pure, or that solid. In the model all sites are alike, and each fragment and top has the best place that was found, so on this face every site can act as the step's edge, and the terraces have no paths of their own. As the precursor lands, a ligand already lets go of much of its hold on the metal, so its binding includes that, and its first barriers aren't those of the whole molecule. Whether a search finds such a form is partly chance, and can make similar precursors' binding differ by over 2 eV. The precursor's carbon has no sink in the model's main runs, so any that stays shuts the face, and limits the growth by assumption. A lack of deposition by the precursor alone, or a window's upper end, is therefore no sign that it's stable. In the other limit, if its carbon can also become graphite with no barrier, which may be too easy, the precursor alone first goes on depositing at 300 °C in rev-vdW-DF2. Only bare C atoms and chains become graphite, so any other fragments can jam the face, and delay that by over 100 K. RuO2 or RuO3 leaves as fast as its vapour pressure in the model allows at 550 to 650 °C in rev-vdW-DF2; 600 to 650 °C in r²SCAN+rVV10; 525 to 650 °C in optB88-vdW; 400 to 600 °C in RPBE. That rate is an upper bound, and the pressure can be several powers of ten off, so any etching, onset or end of growth there is unsure. Up to 400 °C the film is etched as RuO4 in only some functionals (275 to 400 °C in RPBE), so that may be their error. Near or below the simulated amounts of O*, DFT's layers rebuild the face or react, so their saturation is unsure, and a real face may go on reacting.", "rev-vdW-DF2": 448.0, "r²SCAN+rVV10": 473.0, "RPBE": 473.0}]}, {"quantity": "the lowest temperature at which the precursor by itself goes on depositing its metal, or a carbide, nitride, oxide or phosphide of it, in K", "methods_and_checks": ["Our own mean-field simulations of thermal ALD on one face of the film, every 25 °C from 50 to 650 °C, with rate constants from plane-wave DFT: rev-vdW-DF2's structures and vibrations, and each functional's single points. Doses are 10 Pa of the precursor for 2 s and 100 Pa of each co-reactant for 10 s. optB88-vdW is close kin to rev-vdW-DF2, and RPBE has no dispersion, which can give a molecule a false barrier to landing. The model has only the film's own surface and buries free carbon only where a quantity says so, so it can miss the decomposition that ends a real window. It assumes that by-products never return, so that an uphill cycle can run, that a dose of Si or B limits itself, and that just one layer of a compound film can react in a cycle, and mixes freely. It also assumes that H and a co-reactant's own species don't crowd the precursor's, though in DFT's layers they do. Many windows rest on that, so a note gives rev-vdW-DF2's value with shared crowding where it differs. Each cycle has its own list of steps, whose choice can change a carbon-bearing precursor's growth hundreds of times, and decide whether there is any. A full layer can jam, since a step's products need their whole size in it, which can give a false lack of growth. Growth can be very sensitive to those sizes: making one residue 7% smaller cut one cycle's a hundredfold, and giving fragments that differ only in H their own sizes, in place of one, moved some onsets by over 200 K, in several functionals alike. Growth counts as the film's where it's near its composition, the precursor doesn't go on depositing with its residues, and no one foreign solid stays favoured, with over one atom a nm² of its foreign elements on the face, through all the doses (in unlimited growth, the precursor's) of the last cycle, or of most of the last ones where they swing. One usually is after some dose, so a real film may be impure. Growth doesn't count as self-limited where a longer dose of the precursor, or of a co-reactant with Al or Zn, was found to raise the deposit steeply, to several layers. All four functionals put every checked deposition from a halide, a carbonyl or RuO4 too far uphill, by about half of its enthalpy's mean size, so a lack of growth, or etching, may be false even where they agree. This model missed our pass mark against published processes (70% of each outcome right, and temperatures within 50 K, better than guessing their median and 75% in order). So did an earlier version, whose cases guided its changes. It ran at its own doses, on flat faces, and is fitted to no case, but wasn't built blind to any. Growth counted, self-limited or not, at any temperature that the paper tried, unless one foreign solid stayed favoured. The figures are rev-vdW-DF2's. Its new cases are too few for a pass. Of 6 processes that grew the metal, it grew it in 3, but all of those are just old cases with one more dose. In 6 that grew an oxide or a nitride, it grew no metal, but nothing else either. For 7 precursors, its temperatures of decomposition were a mean 219 K from the published ones (42% of the absolute temperature; +162 K with its sign), or 120 K (23%; +40 K) if their carbon can become graphite, against 85 K for guessing their median. Many of the published ones are only upper bounds, and one is disputed. On the old cases, which are no test of the changes, it grew the metal in 19 of the 24 that did (RPBE in 4, and rev-vdW-DF2 in 2 if every adsorbate crowds every other), and wrongly in 3 of the 11 that didn't. It was off by 78 K (16%; +58 K) in 18 lowest reported temperatures of growth, against 47 K for guessing, and by 267 K (50%; +255 K) in 8 of decomposition, or 126 K (24%; +37 K) with graphite, against 86 K. Temperatures outside 50 to 650 °C count as those ends, and without graphite 9 of the 15 precursors didn't decompose below 650 °C. Most of the processes that grew the metal burn the ligands of Ru, Rh or Ir, and none confirms the model's growth from a chloride, or of a silicide or an aluminide. The model also missed our pass mark on published processes for Co, Cu, Ni, Pt, W and four nitrides, with no silicide or aluminide among them. They were listed beforehand, but the model was then changed after runs on closely related cycles, and a few weren't calculated. In rev-vdW-DF2 it grew the metal in 13 of 15 that did (7 if every adsorbate crowds every other, and 4 in RPBE), though two of those were only a Cu precursor's own decomposition. The count stayed at 13 until more of nitrogen's steps were added, which made it 14, but that came after these results had been seen, so the gain is no test. It grew the metal in just 2 of 12 more that had been set aside as poorer tests. It grew a conducting nitride in 2 of 10 that did, and only from 450 °C. Of 28 that gave an oxide, another nitride or nothing, it wrongly grew the conductor in 11 (4 with that crowding), and nothing in 14. With O₂ or O₃ as the only co-reactant, all 12 processes of Co, Cu, Ni and W really gave oxides, but it gave the metal in 7. It was off by a mean 122 K (23% of the absolute temperature; +89 K with its sign) in 11 lowest reported temperatures of growth, most of all on the nitrides, against 79 K for guessing their median. In 11 temperatures of decomposition, many only bounds and none on Cu or Ni, it was off by 264 K (51%; +264 K), or 135 K (26%; +84 K) with graphite, against 66 K. Those figures count as 650 °C the 2 that didn't grow below that, and the 7 that didn't decompose (1 with graphite)."], "members": [{"member": "Ru(C2H5)Cp(CO)2", "note": "No temperature can be given in rev-vdW-DF2, r²SCAN+rVV10, optB88-vdW and RPBE. In the model all sites are alike, and each fragment and top has the best place that was found, so on this face every site can act as the step's edge, and the terraces have no paths of their own. As the precursor lands, a ligand already lets go of much of its hold on the metal, so its binding includes that, and its first barriers aren't those of the whole molecule. Whether a search finds such a form is partly chance, and can make similar precursors' binding differ by over 2 eV. The precursor's carbon has no sink in the model's main runs, so any that stays shuts the face, and limits the growth by assumption. A lack of deposition by the precursor alone, or a window's upper end, is therefore no sign that it's stable. In the other limit, if its carbon can also become graphite with no barrier, which may be too easy, the precursor alone first goes on depositing at 300 °C in rev-vdW-DF2. Only bare C atoms and chains become graphite, so any other fragments can jam the face, and delay that by over 100 K. Near or below the simulated amounts of O*, DFT's layers rebuild the face or react, so their saturation is unsure, and a real face may go on reacting."}, {"member": "Ru(C6H6)(chd)", "note": "No temperature can be given in rev-vdW-DF2, r²SCAN+rVV10, optB88-vdW and RPBE. At 300 °C in optB88-vdW the deposit rises in step with the precursor's dose, though the precursor alone deposits almost nothing. That run has only the shared steps, and may crowd the precursor's own O, N or Si differently, so either result may be false. In the model all sites are alike, and each fragment and top has the best place that was found, so on this face every site can act as the step's edge, and the terraces have no paths of their own. As the precursor lands, a ligand already lets go of much of its hold on the metal, so its binding includes that, and its first barriers aren't those of the whole molecule. Whether a search finds such a form is partly chance, and can make similar precursors' binding differ by over 2 eV. The precursor's carbon has no sink in the model's main runs, so any that stays shuts the face, and limits the growth by assumption. A lack of deposition by the precursor alone, or a window's upper end, is therefore no sign that it's stable. In the other limit, if its carbon can also become graphite with no barrier, which may be too easy, the precursor alone first goes on depositing at 300 °C in rev-vdW-DF2. Only bare C atoms and chains become graphite, so any other fragments can jam the face, and delay that by over 100 K."}, {"member": "Ru(CH2CHCHCH2)(PhEt)", "note": "No temperature can be given in rev-vdW-DF2, r²SCAN+rVV10, optB88-vdW and RPBE. In the model all sites are alike, and each fragment and top has the best place that was found, so on this face every site can act as the step's edge, and the terraces have no paths of their own. As the precursor lands, a ligand already lets go of much of its hold on the metal, so its binding includes that, and its first barriers aren't those of the whole molecule. Whether a search finds such a form is partly chance, and can make similar precursors' binding differ by over 2 eV. The precursor's carbon has no sink in the model's main runs, so any that stays shuts the face, and limits the growth by assumption. A lack of deposition by the precursor alone, or a window's upper end, is therefore no sign that it's stable. In the other limit, if its carbon can also become graphite with no barrier, which may be too easy, the precursor alone first goes on depositing at 625 °C in rev-vdW-DF2. Only bare C atoms and chains become graphite, so any other fragments can jam the face, and delay that by over 100 K."}, {"member": "Ru(EtCp)(dmpd)", "note": "No temperature can be given in rev-vdW-DF2, r²SCAN+rVV10, optB88-vdW and RPBE. In the model all sites are alike, and each fragment and top has the best place that was found, so on this face every site can act as the step's edge, and the terraces have no paths of their own. As the precursor lands, a ligand already lets go of much of its hold on the metal, so its binding includes that, and its first barriers aren't those of the whole molecule. Whether a search finds such a form is partly chance, and can make similar precursors' binding differ by over 2 eV. The precursor's carbon has no sink in the model's main runs, so any that stays shuts the face, and limits the growth by assumption. A lack of deposition by the precursor alone, or a window's upper end, is therefore no sign that it's stable. In the other limit, if its carbon can also become graphite with no barrier, which may be too easy, the precursor alone first goes on depositing at 275 °C in rev-vdW-DF2. Only bare C atoms and chains become graphite, so any other fragments can jam the face, and delay that by over 100 K."}, {"member": "Ru(EtCp)2", "note": "No temperature can be given in rev-vdW-DF2, r²SCAN+rVV10, optB88-vdW and RPBE. In the model all sites are alike, and each fragment and top has the best place that was found, so on this face every site can act as the step's edge, and the terraces have no paths of their own. As the precursor lands, a ligand already lets go of much of its hold on the metal, so its binding includes that, and its first barriers aren't those of the whole molecule. Whether a search finds such a form is partly chance, and can make similar precursors' binding differ by over 2 eV. The precursor's carbon has no sink in the model's main runs, so any that stays shuts the face, and limits the growth by assumption. A lack of deposition by the precursor alone, or a window's upper end, is therefore no sign that it's stable. In the other limit, if its carbon can also become graphite with no barrier, which may be too easy, the precursor alone first goes on depositing at 300 °C in rev-vdW-DF2. Only bare C atoms and chains become graphite, so any other fragments can jam the face, and delay that by over 100 K."}, {"member": "Ru(Me-amd)2(CO)2", "note": "No temperature can be given in rev-vdW-DF2, r²SCAN+rVV10 and optB88-vdW. With shared crowding, 348 K. In the model all sites are alike, and each fragment and top has the best place that was found, so on this face every site can act as the step's edge, and the terraces have no paths of their own. As the precursor lands, a ligand already lets go of much of its hold on the metal, so its binding includes that, and its first barriers aren't those of the whole molecule. Whether a search finds such a form is partly chance, and can make similar precursors' binding differ by over 2 eV. The precursor's carbon has no sink in the model's main runs, so any that stays shuts the face, and limits the growth by assumption. A lack of deposition by the precursor alone, or a window's upper end, is therefore no sign that it's stable. In the other limit, if its carbon can also become graphite with no barrier, which may be too easy, the precursor alone first goes on depositing at 125 °C in rev-vdW-DF2. Only bare C atoms and chains become graphite, so any other fragments can jam the face, and delay that by over 100 K. Near or below the simulated amounts of O*, DFT's layers rebuild the face or react, so their saturation is unsure, and a real face may go on reacting."}, {"member": "Ru(PhEt)(chd)", "note": "No temperature can be given in rev-vdW-DF2. In the model all sites are alike, and each fragment and top has the best place that was found, so on this face every site can act as the step's edge, and the terraces have no paths of their own. As the precursor lands, a ligand already lets go of much of its hold on the metal, so its binding includes that, and its first barriers aren't those of the whole molecule. Whether a search finds such a form is partly chance, and can make similar precursors' binding differ by over 2 eV. The precursor's carbon has no sink in the model's main runs, so any that stays shuts the face, and limits the growth by assumption. A lack of deposition by the precursor alone, or a window's upper end, is therefore no sign that it's stable. In the other limit, if its carbon can also become graphite with no barrier, which may be too easy, the precursor alone first goes on depositing at 275 °C in rev-vdW-DF2. Only bare C atoms and chains become graphite, so any other fragments can jam the face, and delay that by over 100 K.", "optB88-vdW": 423.0, "RPBE": 473.0}, {"member": "Ru(acac)2(CO)2", "note": "No temperature can be given in rev-vdW-DF2, r²SCAN+rVV10, optB88-vdW and RPBE. In the model all sites are alike, and each fragment and top has the best place that was found, so on this face every site can act as the step's edge, and the terraces have no paths of their own. The precursor's carbon has no sink in the model's main runs, so any that stays shuts the face, and limits the growth by assumption. A lack of deposition by the precursor alone, or a window's upper end, is therefore no sign that it's stable. In the other limit, if its carbon can also become graphite with no barrier, which may be too easy, the precursor alone first goes on depositing at 250 °C in rev-vdW-DF2. Only bare C atoms and chains become graphite, so any other fragments can jam the face, and delay that by over 100 K. Near or below the simulated amounts of O*, DFT's layers rebuild the face or react, so their saturation is unsure, and a real face may go on reacting."}, {"member": "Ru(acac)3", "note": "No temperature can be given in rev-vdW-DF2, r²SCAN+rVV10, optB88-vdW and RPBE. In the model all sites are alike, and each fragment and top has the best place that was found, so on this face every site can act as the step's edge, and the terraces have no paths of their own. As the precursor lands, a ligand already lets go of much of its hold on the metal, so its binding includes that, and its first barriers aren't those of the whole molecule. Whether a search finds such a form is partly chance, and can make similar precursors' binding differ by over 2 eV. The precursor's carbon has no sink in the model's main runs, so any that stays shuts the face, and limits the growth by assumption. A lack of deposition by the precursor alone, or a window's upper end, is therefore no sign that it's stable. In the other limit, if its carbon can also become graphite with no barrier, which may be too easy, the precursor alone first goes on depositing at 250 °C in rev-vdW-DF2. Only bare C atoms and chains become graphite, so any other fragments can jam the face, and delay that by over 100 K. Near or below the simulated amounts of O*, DFT's layers rebuild the face or react, so their saturation is unsure, and a real face may go on reacting."}, {"member": "Ru(chd)(CO)3", "note": "Perhaps lower in rev-vdW-DF2, optB88-vdW and RPBE. In the model all sites are alike, and each fragment and top has the best place that was found, so on this face every site can act as the step's edge, and the terraces have no paths of their own. As the precursor lands, a ligand already lets go of much of its hold on the metal, so its binding includes that, and its first barriers aren't those of the whole molecule. Whether a search finds such a form is partly chance, and can make similar precursors' binding differ by over 2 eV. The precursor's carbon has no sink in the model's main runs, so any that stays shuts the face, and limits the growth by assumption. A lack of deposition by the precursor alone, or a window's upper end, is therefore no sign that it's stable. In the other limit, if its carbon can also become graphite with no barrier, which may be too easy, the precursor alone first goes on depositing at 50 °C in rev-vdW-DF2. Only bare C atoms and chains become graphite, so any other fragments can jam the face, and delay that by over 100 K. Near or below the simulated amounts of O*, DFT's layers rebuild the face or react, so their saturation is unsure, and a real face may go on reacting.", "r²SCAN+rVV10": 348.0}, {"member": "Ru(cymene)(chd)", "note": "No temperature can be given in rev-vdW-DF2 and r²SCAN+rVV10. In the model all sites are alike, and each fragment and top has the best place that was found, so on this face every site can act as the step's edge, and the terraces have no paths of their own. As the precursor lands, a ligand already lets go of much of its hold on the metal, so its binding includes that, and its first barriers aren't those of the whole molecule. Whether a search finds such a form is partly chance, and can make similar precursors' binding differ by over 2 eV. The precursor's carbon has no sink in the model's main runs, so any that stays shuts the face, and limits the growth by assumption. A lack of deposition by the precursor alone, or a window's upper end, is therefore no sign that it's stable. In the other limit, if its carbon can also become graphite with no barrier, which may be too easy, the precursor alone first goes on depositing at 225 °C in rev-vdW-DF2. Only bare C atoms and chains become graphite, so any other fragments can jam the face, and delay that by over 100 K.", "optB88-vdW": 448.0}, {"member": "Ru(dmbd)(CO)3", "note": "No temperature can be given in rev-vdW-DF2, r²SCAN+rVV10, optB88-vdW and RPBE. In the model all sites are alike, and each fragment and top has the best place that was found, so on this face every site can act as the step's edge, and the terraces have no paths of their own. As the precursor lands, a ligand already lets go of much of its hold on the metal, so its binding includes that, and its first barriers aren't those of the whole molecule. Whether a search finds such a form is partly chance, and can make similar precursors' binding differ by over 2 eV. The precursor's carbon has no sink in the model's main runs, so any that stays shuts the face, and limits the growth by assumption. A lack of deposition by the precursor alone, or a window's upper end, is therefore no sign that it's stable. In the other limit, if its carbon can also become graphite with no barrier, which may be too easy, the precursor alone first goes on depositing at 200 °C in rev-vdW-DF2. Only bare C atoms and chains become graphite, so any other fragments can jam the face, and delay that by over 100 K. Near or below the simulated amounts of O*, DFT's layers rebuild the face or react, so their saturation is unsure, and a real face may go on reacting."}, {"member": "Ru(dmpd)2", "note": "No temperature can be given in rev-vdW-DF2, r²SCAN+rVV10, optB88-vdW and RPBE. In the model all sites are alike, and each fragment and top has the best place that was found, so on this face every site can act as the step's edge, and the terraces have no paths of their own. As the precursor lands, a ligand already lets go of much of its hold on the metal, so its binding includes that, and its first barriers aren't those of the whole molecule. Whether a search finds such a form is partly chance, and can make similar precursors' binding differ by over 2 eV. The precursor's carbon has no sink in the model's main runs, so any that stays shuts the face, and limits the growth by assumption. A lack of deposition by the precursor alone, or a window's upper end, is therefore no sign that it's stable. In the other limit, if its carbon can also become graphite with no barrier, which may be too easy, the precursor alone first goes on depositing at 175 °C in rev-vdW-DF2. Only bare C atoms and chains become graphite, so any other fragments can jam the face, and delay that by over 100 K."}, {"member": "Ru(tmm)(CO)3", "note": "No temperature can be given in rev-vdW-DF2, r²SCAN+rVV10, optB88-vdW and RPBE. In the model all sites are alike, and each fragment and top has the best place that was found, so on this face every site can act as the step's edge, and the terraces have no paths of their own. As the precursor lands, a ligand already lets go of much of its hold on the metal, so its binding includes that, and its first barriers aren't those of the whole molecule. Whether a search finds such a form is partly chance, and can make similar precursors' binding differ by over 2 eV. The precursor's carbon has no sink in the model's main runs, so any that stays shuts the face, and limits the growth by assumption. A lack of deposition by the precursor alone, or a window's upper end, is therefore no sign that it's stable. In the other limit, if its carbon can also become graphite with no barrier, which may be too easy, the precursor alone first goes on depositing at 125 °C in rev-vdW-DF2. Only bare C atoms and chains become graphite, so any other fragments can jam the face, and delay that by over 100 K. Near or below the simulated amounts of O*, DFT's layers rebuild the face or react, so their saturation is unsure, and a real face may go on reacting."}, {"member": "RuCp2", "note": "No temperature can be given in rev-vdW-DF2, r²SCAN+rVV10, optB88-vdW and RPBE. In the model all sites are alike, and each fragment and top has the best place that was found, so on this face every site can act as the step's edge, and the terraces have no paths of their own. As the precursor lands, a ligand already lets go of much of its hold on the metal, so its binding includes that, and its first barriers aren't those of the whole molecule. Whether a search finds such a form is partly chance, and can make similar precursors' binding differ by over 2 eV. The precursor's carbon has no sink in the model's main runs, so any that stays shuts the face, and limits the growth by assumption. A lack of deposition by the precursor alone, or a window's upper end, is therefore no sign that it's stable. In the other limit, if its carbon can also become graphite with no barrier, which may be too easy, the precursor alone first goes on depositing at 300 °C in rev-vdW-DF2. Only bare C atoms and chains become graphite, so any other fragments can jam the face, and delay that by over 100 K."}]}, {"quantity": "the lowest temperature at which one dose of the precursor by itself leaves a C atom a nm² in broken ligands, in K", "methods_and_checks": ["Our own mean-field simulations of thermal ALD on one face of the film, every 25 °C from 50 to 650 °C, with rate constants from plane-wave DFT: rev-vdW-DF2's structures and vibrations, and each functional's single points. Doses are 10 Pa of the precursor for 2 s and 100 Pa of each co-reactant for 10 s. optB88-vdW is close kin to rev-vdW-DF2, and RPBE has no dispersion, which can give a molecule a false barrier to landing. The model has only the film's own surface and buries free carbon only where a quantity says so, so it can miss the decomposition that ends a real window. It assumes that by-products never return, so that an uphill cycle can run, that a dose of Si or B limits itself, and that just one layer of a compound film can react in a cycle, and mixes freely. It also assumes that H and a co-reactant's own species don't crowd the precursor's, though in DFT's layers they do. Many windows rest on that, so a note gives rev-vdW-DF2's value with shared crowding where it differs. Each cycle has its own list of steps, whose choice can change a carbon-bearing precursor's growth hundreds of times, and decide whether there is any. A full layer can jam, since a step's products need their whole size in it, which can give a false lack of growth. Growth can be very sensitive to those sizes: making one residue 7% smaller cut one cycle's a hundredfold, and giving fragments that differ only in H their own sizes, in place of one, moved some onsets by over 200 K, in several functionals alike. Growth counts as the film's where it's near its composition, the precursor doesn't go on depositing with its residues, and no one foreign solid stays favoured, with over one atom a nm² of its foreign elements on the face, through all the doses (in unlimited growth, the precursor's) of the last cycle, or of most of the last ones where they swing. One usually is after some dose, so a real film may be impure. Growth doesn't count as self-limited where a longer dose of the precursor, or of a co-reactant with Al or Zn, was found to raise the deposit steeply, to several layers. All four functionals put every checked deposition from a halide, a carbonyl or RuO4 too far uphill, by about half of its enthalpy's mean size, so a lack of growth, or etching, may be false even where they agree. This model missed our pass mark against published processes (70% of each outcome right, and temperatures within 50 K, better than guessing their median and 75% in order). So did an earlier version, whose cases guided its changes. It ran at its own doses, on flat faces, and is fitted to no case, but wasn't built blind to any. Growth counted, self-limited or not, at any temperature that the paper tried, unless one foreign solid stayed favoured. The figures are rev-vdW-DF2's. Its new cases are too few for a pass. Of 6 processes that grew the metal, it grew it in 3, but all of those are just old cases with one more dose. In 6 that grew an oxide or a nitride, it grew no metal, but nothing else either. For 7 precursors, its temperatures of decomposition were a mean 219 K from the published ones (42% of the absolute temperature; +162 K with its sign), or 120 K (23%; +40 K) if their carbon can become graphite, against 85 K for guessing their median. Many of the published ones are only upper bounds, and one is disputed. On the old cases, which are no test of the changes, it grew the metal in 19 of the 24 that did (RPBE in 4, and rev-vdW-DF2 in 2 if every adsorbate crowds every other), and wrongly in 3 of the 11 that didn't. It was off by 78 K (16%; +58 K) in 18 lowest reported temperatures of growth, against 47 K for guessing, and by 267 K (50%; +255 K) in 8 of decomposition, or 126 K (24%; +37 K) with graphite, against 86 K. Temperatures outside 50 to 650 °C count as those ends, and without graphite 9 of the 15 precursors didn't decompose below 650 °C. Most of the processes that grew the metal burn the ligands of Ru, Rh or Ir, and none confirms the model's growth from a chloride, or of a silicide or an aluminide. The model also missed our pass mark on published processes for Co, Cu, Ni, Pt, W and four nitrides, with no silicide or aluminide among them. They were listed beforehand, but the model was then changed after runs on closely related cycles, and a few weren't calculated. In rev-vdW-DF2 it grew the metal in 13 of 15 that did (7 if every adsorbate crowds every other, and 4 in RPBE), though two of those were only a Cu precursor's own decomposition. The count stayed at 13 until more of nitrogen's steps were added, which made it 14, but that came after these results had been seen, so the gain is no test. It grew the metal in just 2 of 12 more that had been set aside as poorer tests. It grew a conducting nitride in 2 of 10 that did, and only from 450 °C. Of 28 that gave an oxide, another nitride or nothing, it wrongly grew the conductor in 11 (4 with that crowding), and nothing in 14. With O₂ or O₃ as the only co-reactant, all 12 processes of Co, Cu, Ni and W really gave oxides, but it gave the metal in 7. It was off by a mean 122 K (23% of the absolute temperature; +89 K with its sign) in 11 lowest reported temperatures of growth, most of all on the nitrides, against 79 K for guessing their median. In 11 temperatures of decomposition, many only bounds and none on Cu or Ni, it was off by 264 K (51%; +264 K), or 135 K (26%; +84 K) with graphite, against 66 K. Those figures count as 650 °C the 2 that didn't grow below that, and the 7 that didn't decompose (1 with graphite)."], "members": [{"member": "Ru(C2H5)Cp(CO)2", "note": "Perhaps lower in rev-vdW-DF2, r²SCAN+rVV10, optB88-vdW and RPBE. With shared crowding, 348 K. In the model all sites are alike, and each fragment and top has the best place that was found, so on this face every site can act as the step's edge, and the terraces have no paths of their own. As the precursor lands, a ligand already lets go of much of its hold on the metal, so its binding includes that, and its first barriers aren't those of the whole molecule. Whether a search finds such a form is partly chance, and can make similar precursors' binding differ by over 2 eV. The precursor's carbon has no sink in the model's main runs, so any that stays shuts the face, and limits the growth by assumption. A lack of deposition by the precursor alone, or a window's upper end, is therefore no sign that it's stable. In the other limit, if its carbon can also become graphite with no barrier, which may be too easy, the precursor alone first goes on depositing at 300 °C in rev-vdW-DF2. Only bare C atoms and chains become graphite, so any other fragments can jam the face, and delay that by over 100 K. Near or below the simulated amounts of O*, DFT's layers rebuild the face or react, so their saturation is unsure, and a real face may go on reacting."}, {"member": "Ru(C6H6)(chd)", "note": "Perhaps lower in rev-vdW-DF2, r²SCAN+rVV10 and optB88-vdW. At 300 °C in optB88-vdW the deposit rises in step with the precursor's dose, though the precursor alone deposits almost nothing. That run has only the shared steps, and may crowd the precursor's own O, N or Si differently, so either result may be false. In the model all sites are alike, and each fragment and top has the best place that was found, so on this face every site can act as the step's edge, and the terraces have no paths of their own. As the precursor lands, a ligand already lets go of much of its hold on the metal, so its binding includes that, and its first barriers aren't those of the whole molecule. Whether a search finds such a form is partly chance, and can make similar precursors' binding differ by over 2 eV. The precursor's carbon has no sink in the model's main runs, so any that stays shuts the face, and limits the growth by assumption. A lack of deposition by the precursor alone, or a window's upper end, is therefore no sign that it's stable. In the other limit, if its carbon can also become graphite with no barrier, which may be too easy, the precursor alone first goes on depositing at 300 °C in rev-vdW-DF2. Only bare C atoms and chains become graphite, so any other fragments can jam the face, and delay that by over 100 K.", "RPBE": 373.0}, {"member": "Ru(CH2CHCHCH2)(PhEt)", "note": "Perhaps lower in rev-vdW-DF2, r²SCAN+rVV10, optB88-vdW and RPBE. In the model all sites are alike, and each fragment and top has the best place that was found, so on this face every site can act as the step's edge, and the terraces have no paths of their own. As the precursor lands, a ligand already lets go of much of its hold on the metal, so its binding includes that, and its first barriers aren't those of the whole molecule. Whether a search finds such a form is partly chance, and can make similar precursors' binding differ by over 2 eV. The precursor's carbon has no sink in the model's main runs, so any that stays shuts the face, and limits the growth by assumption. A lack of deposition by the precursor alone, or a window's upper end, is therefore no sign that it's stable. In the other limit, if its carbon can also become graphite with no barrier, which may be too easy, the precursor alone first goes on depositing at 625 °C in rev-vdW-DF2. Only bare C atoms and chains become graphite, so any other fragments can jam the face, and delay that by over 100 K."}, {"member": "Ru(EtCp)(dmpd)", "note": "Perhaps lower in rev-vdW-DF2, r²SCAN+rVV10, optB88-vdW and RPBE. In the model all sites are alike, and each fragment and top has the best place that was found, so on this face every site can act as the step's edge, and the terraces have no paths of their own. As the precursor lands, a ligand already lets go of much of its hold on the metal, so its binding includes that, and its first barriers aren't those of the whole molecule. Whether a search finds such a form is partly chance, and can make similar precursors' binding differ by over 2 eV. The precursor's carbon has no sink in the model's main runs, so any that stays shuts the face, and limits the growth by assumption. A lack of deposition by the precursor alone, or a window's upper end, is therefore no sign that it's stable. In the other limit, if its carbon can also become graphite with no barrier, which may be too easy, the precursor alone first goes on depositing at 275 °C in rev-vdW-DF2. Only bare C atoms and chains become graphite, so any other fragments can jam the face, and delay that by over 100 K."}, {"member": "Ru(EtCp)2", "note": "Perhaps lower in rev-vdW-DF2, r²SCAN+rVV10 and optB88-vdW. In the model all sites are alike, and each fragment and top has the best place that was found, so on this face every site can act as the step's edge, and the terraces have no paths of their own. As the precursor lands, a ligand already lets go of much of its hold on the metal, so its binding includes that, and its first barriers aren't those of the whole molecule. Whether a search finds such a form is partly chance, and can make similar precursors' binding differ by over 2 eV. The precursor's carbon has no sink in the model's main runs, so any that stays shuts the face, and limits the growth by assumption. A lack of deposition by the precursor alone, or a window's upper end, is therefore no sign that it's stable. In the other limit, if its carbon can also become graphite with no barrier, which may be too easy, the precursor alone first goes on depositing at 300 °C in rev-vdW-DF2. Only bare C atoms and chains become graphite, so any other fragments can jam the face, and delay that by over 100 K."}, {"member": "Ru(Me-amd)2(CO)2", "note": "Perhaps lower in rev-vdW-DF2, r²SCAN+rVV10, optB88-vdW and RPBE. In the model all sites are alike, and each fragment and top has the best place that was found, so on this face every site can act as the step's edge, and the terraces have no paths of their own. As the precursor lands, a ligand already lets go of much of its hold on the metal, so its binding includes that, and its first barriers aren't those of the whole molecule. Whether a search finds such a form is partly chance, and can make similar precursors' binding differ by over 2 eV. The precursor's carbon has no sink in the model's main runs, so any that stays shuts the face, and limits the growth by assumption. A lack of deposition by the precursor alone, or a window's upper end, is therefore no sign that it's stable. In the other limit, if its carbon can also become graphite with no barrier, which may be too easy, the precursor alone first goes on depositing at 125 °C in rev-vdW-DF2. Only bare C atoms and chains become graphite, so any other fragments can jam the face, and delay that by over 100 K. Near or below the simulated amounts of O*, DFT's layers rebuild the face or react, so their saturation is unsure, and a real face may go on reacting."}, {"member": "Ru(PhEt)(chd)", "note": "Perhaps lower in rev-vdW-DF2, r²SCAN+rVV10, optB88-vdW and RPBE. In the model all sites are alike, and each fragment and top has the best place that was found, so on this face every site can act as the step's edge, and the terraces have no paths of their own. As the precursor lands, a ligand already lets go of much of its hold on the metal, so its binding includes that, and its first barriers aren't those of the whole molecule. Whether a search finds such a form is partly chance, and can make similar precursors' binding differ by over 2 eV. The precursor's carbon has no sink in the model's main runs, so any that stays shuts the face, and limits the growth by assumption. A lack of deposition by the precursor alone, or a window's upper end, is therefore no sign that it's stable. In the other limit, if its carbon can also become graphite with no barrier, which may be too easy, the precursor alone first goes on depositing at 275 °C in rev-vdW-DF2. Only bare C atoms and chains become graphite, so any other fragments can jam the face, and delay that by over 100 K."}, {"member": "Ru(acac)2(CO)2", "note": "Perhaps lower in rev-vdW-DF2, r²SCAN+rVV10, optB88-vdW and RPBE. In the model all sites are alike, and each fragment and top has the best place that was found, so on this face every site can act as the step's edge, and the terraces have no paths of their own. The precursor's carbon has no sink in the model's main runs, so any that stays shuts the face, and limits the growth by assumption. A lack of deposition by the precursor alone, or a window's upper end, is therefore no sign that it's stable. In the other limit, if its carbon can also become graphite with no barrier, which may be too easy, the precursor alone first goes on depositing at 250 °C in rev-vdW-DF2. Only bare C atoms and chains become graphite, so any other fragments can jam the face, and delay that by over 100 K. Near or below the simulated amounts of O*, DFT's layers rebuild the face or react, so their saturation is unsure, and a real face may go on reacting."}, {"member": "Ru(acac)3", "note": "Perhaps lower in rev-vdW-DF2, r²SCAN+rVV10, optB88-vdW and RPBE. In the model all sites are alike, and each fragment and top has the best place that was found, so on this face every site can act as the step's edge, and the terraces have no paths of their own. As the precursor lands, a ligand already lets go of much of its hold on the metal, so its binding includes that, and its first barriers aren't those of the whole molecule. Whether a search finds such a form is partly chance, and can make similar precursors' binding differ by over 2 eV. The precursor's carbon has no sink in the model's main runs, so any that stays shuts the face, and limits the growth by assumption. A lack of deposition by the precursor alone, or a window's upper end, is therefore no sign that it's stable. In the other limit, if its carbon can also become graphite with no barrier, which may be too easy, the precursor alone first goes on depositing at 250 °C in rev-vdW-DF2. Only bare C atoms and chains become graphite, so any other fragments can jam the face, and delay that by over 100 K. Near or below the simulated amounts of O*, DFT's layers rebuild the face or react, so their saturation is unsure, and a real face may go on reacting."}, {"member": "Ru(chd)(CO)3", "note": "In the model all sites are alike, and each fragment and top has the best place that was found, so on this face every site can act as the step's edge, and the terraces have no paths of their own. As the precursor lands, a ligand already lets go of much of its hold on the metal, so its binding includes that, and its first barriers aren't those of the whole molecule. Whether a search finds such a form is partly chance, and can make similar precursors' binding differ by over 2 eV. The precursor's carbon has no sink in the model's main runs, so any that stays shuts the face, and limits the growth by assumption. A lack of deposition by the precursor alone, or a window's upper end, is therefore no sign that it's stable. In the other limit, if its carbon can also become graphite with no barrier, which may be too easy, the precursor alone first goes on depositing at 50 °C in rev-vdW-DF2. Only bare C atoms and chains become graphite, so any other fragments can jam the face, and delay that by over 100 K. Near or below the simulated amounts of O*, DFT's layers rebuild the face or react, so their saturation is unsure, and a real face may go on reacting.", "rev-vdW-DF2": 348.0, "optB88-vdW": 373.0}, {"member": "Ru(cymene)(chd)", "note": "Perhaps lower in rev-vdW-DF2, r²SCAN+rVV10, optB88-vdW and RPBE. In the model all sites are alike, and each fragment and top has the best place that was found, so on this face every site can act as the step's edge, and the terraces have no paths of their own. As the precursor lands, a ligand already lets go of much of its hold on the metal, so its binding includes that, and its first barriers aren't those of the whole molecule. Whether a search finds such a form is partly chance, and can make similar precursors' binding differ by over 2 eV. The precursor's carbon has no sink in the model's main runs, so any that stays shuts the face, and limits the growth by assumption. A lack of deposition by the precursor alone, or a window's upper end, is therefore no sign that it's stable. In the other limit, if its carbon can also become graphite with no barrier, which may be too easy, the precursor alone first goes on depositing at 225 °C in rev-vdW-DF2. Only bare C atoms and chains become graphite, so any other fragments can jam the face, and delay that by over 100 K."}, {"member": "Ru(dmbd)(CO)3", "note": "Perhaps lower in rev-vdW-DF2, r²SCAN+rVV10, optB88-vdW and RPBE. In the model all sites are alike, and each fragment and top has the best place that was found, so on this face every site can act as the step's edge, and the terraces have no paths of their own. As the precursor lands, a ligand already lets go of much of its hold on the metal, so its binding includes that, and its first barriers aren't those of the whole molecule. Whether a search finds such a form is partly chance, and can make similar precursors' binding differ by over 2 eV. The precursor's carbon has no sink in the model's main runs, so any that stays shuts the face, and limits the growth by assumption. A lack of deposition by the precursor alone, or a window's upper end, is therefore no sign that it's stable. In the other limit, if its carbon can also become graphite with no barrier, which may be too easy, the precursor alone first goes on depositing at 200 °C in rev-vdW-DF2. Only bare C atoms and chains become graphite, so any other fragments can jam the face, and delay that by over 100 K. Near or below the simulated amounts of O*, DFT's layers rebuild the face or react, so their saturation is unsure, and a real face may go on reacting."}, {"member": "Ru(dmpd)2", "note": "Perhaps lower in rev-vdW-DF2, r²SCAN+rVV10, optB88-vdW and RPBE. In the model all sites are alike, and each fragment and top has the best place that was found, so on this face every site can act as the step's edge, and the terraces have no paths of their own. As the precursor lands, a ligand already lets go of much of its hold on the metal, so its binding includes that, and its first barriers aren't those of the whole molecule. Whether a search finds such a form is partly chance, and can make similar precursors' binding differ by over 2 eV. The precursor's carbon has no sink in the model's main runs, so any that stays shuts the face, and limits the growth by assumption. A lack of deposition by the precursor alone, or a window's upper end, is therefore no sign that it's stable. In the other limit, if its carbon can also become graphite with no barrier, which may be too easy, the precursor alone first goes on depositing at 175 °C in rev-vdW-DF2. Only bare C atoms and chains become graphite, so any other fragments can jam the face, and delay that by over 100 K."}, {"member": "Ru(tmm)(CO)3", "note": "Perhaps lower in rev-vdW-DF2, r²SCAN+rVV10, optB88-vdW and RPBE. In the model all sites are alike, and each fragment and top has the best place that was found, so on this face every site can act as the step's edge, and the terraces have no paths of their own. As the precursor lands, a ligand already lets go of much of its hold on the metal, so its binding includes that, and its first barriers aren't those of the whole molecule. Whether a search finds such a form is partly chance, and can make similar precursors' binding differ by over 2 eV. The precursor's carbon has no sink in the model's main runs, so any that stays shuts the face, and limits the growth by assumption. A lack of deposition by the precursor alone, or a window's upper end, is therefore no sign that it's stable. In the other limit, if its carbon can also become graphite with no barrier, which may be too easy, the precursor alone first goes on depositing at 125 °C in rev-vdW-DF2. Only bare C atoms and chains become graphite, so any other fragments can jam the face, and delay that by over 100 K. Near or below the simulated amounts of O*, DFT's layers rebuild the face or react, so their saturation is unsure, and a real face may go on reacting."}, {"member": "RuCp2", "note": "Perhaps lower in rev-vdW-DF2, r²SCAN+rVV10, optB88-vdW and RPBE. In the model all sites are alike, and each fragment and top has the best place that was found, so on this face every site can act as the step's edge, and the terraces have no paths of their own. As the precursor lands, a ligand already lets go of much of its hold on the metal, so its binding includes that, and its first barriers aren't those of the whole molecule. Whether a search finds such a form is partly chance, and can make similar precursors' binding differ by over 2 eV. The precursor's carbon has no sink in the model's main runs, so any that stays shuts the face, and limits the growth by assumption. A lack of deposition by the precursor alone, or a window's upper end, is therefore no sign that it's stable. In the other limit, if its carbon can also become graphite with no barrier, which may be too easy, the precursor alone first goes on depositing at 300 °C in rev-vdW-DF2. Only bare C atoms and chains become graphite, so any other fragments can jam the face, and delay that by over 100 K."}]}, {"quantity": "the lowest temperature at which the precursor by itself goes on depositing if its carbon can also become graphite with no barrier, in K", "methods_and_checks": ["Our own mean-field simulations of thermal ALD on one face of the film, every 25 °C from 50 to 650 °C, with rate constants from plane-wave DFT: rev-vdW-DF2's structures and vibrations, and each functional's single points. Doses are 10 Pa of the precursor for 2 s and 100 Pa of each co-reactant for 10 s. optB88-vdW is close kin to rev-vdW-DF2, and RPBE has no dispersion, which can give a molecule a false barrier to landing. The model has only the film's own surface and buries free carbon only where a quantity says so, so it can miss the decomposition that ends a real window. It assumes that by-products never return, so that an uphill cycle can run, that a dose of Si or B limits itself, and that just one layer of a compound film can react in a cycle, and mixes freely. It also assumes that H and a co-reactant's own species don't crowd the precursor's, though in DFT's layers they do. Many windows rest on that, so a note gives rev-vdW-DF2's value with shared crowding where it differs. Each cycle has its own list of steps, whose choice can change a carbon-bearing precursor's growth hundreds of times, and decide whether there is any. A full layer can jam, since a step's products need their whole size in it, which can give a false lack of growth. Growth can be very sensitive to those sizes: making one residue 7% smaller cut one cycle's a hundredfold, and giving fragments that differ only in H their own sizes, in place of one, moved some onsets by over 200 K, in several functionals alike. Growth counts as the film's where it's near its composition, the precursor doesn't go on depositing with its residues, and no one foreign solid stays favoured, with over one atom a nm² of its foreign elements on the face, through all the doses (in unlimited growth, the precursor's) of the last cycle, or of most of the last ones where they swing. One usually is after some dose, so a real film may be impure. Growth doesn't count as self-limited where a longer dose of the precursor, or of a co-reactant with Al or Zn, was found to raise the deposit steeply, to several layers. All four functionals put every checked deposition from a halide, a carbonyl or RuO4 too far uphill, by about half of its enthalpy's mean size, so a lack of growth, or etching, may be false even where they agree. This model missed our pass mark against published processes (70% of each outcome right, and temperatures within 50 K, better than guessing their median and 75% in order). So did an earlier version, whose cases guided its changes. It ran at its own doses, on flat faces, and is fitted to no case, but wasn't built blind to any. Growth counted, self-limited or not, at any temperature that the paper tried, unless one foreign solid stayed favoured. The figures are rev-vdW-DF2's. Its new cases are too few for a pass. Of 6 processes that grew the metal, it grew it in 3, but all of those are just old cases with one more dose. In 6 that grew an oxide or a nitride, it grew no metal, but nothing else either. For 7 precursors, its temperatures of decomposition were a mean 219 K from the published ones (42% of the absolute temperature; +162 K with its sign), or 120 K (23%; +40 K) if their carbon can become graphite, against 85 K for guessing their median. Many of the published ones are only upper bounds, and one is disputed. On the old cases, which are no test of the changes, it grew the metal in 19 of the 24 that did (RPBE in 4, and rev-vdW-DF2 in 2 if every adsorbate crowds every other), and wrongly in 3 of the 11 that didn't. It was off by 78 K (16%; +58 K) in 18 lowest reported temperatures of growth, against 47 K for guessing, and by 267 K (50%; +255 K) in 8 of decomposition, or 126 K (24%; +37 K) with graphite, against 86 K. Temperatures outside 50 to 650 °C count as those ends, and without graphite 9 of the 15 precursors didn't decompose below 650 °C. Most of the processes that grew the metal burn the ligands of Ru, Rh or Ir, and none confirms the model's growth from a chloride, or of a silicide or an aluminide. The model also missed our pass mark on published processes for Co, Cu, Ni, Pt, W and four nitrides, with no silicide or aluminide among them. They were listed beforehand, but the model was then changed after runs on closely related cycles, and a few weren't calculated. In rev-vdW-DF2 it grew the metal in 13 of 15 that did (7 if every adsorbate crowds every other, and 4 in RPBE), though two of those were only a Cu precursor's own decomposition. The count stayed at 13 until more of nitrogen's steps were added, which made it 14, but that came after these results had been seen, so the gain is no test. It grew the metal in just 2 of 12 more that had been set aside as poorer tests. It grew a conducting nitride in 2 of 10 that did, and only from 450 °C. Of 28 that gave an oxide, another nitride or nothing, it wrongly grew the conductor in 11 (4 with that crowding), and nothing in 14. With O₂ or O₃ as the only co-reactant, all 12 processes of Co, Cu, Ni and W really gave oxides, but it gave the metal in 7. It was off by a mean 122 K (23% of the absolute temperature; +89 K with its sign) in 11 lowest reported temperatures of growth, most of all on the nitrides, against 79 K for guessing their median. In 11 temperatures of decomposition, many only bounds and none on Cu or Ni, it was off by 264 K (51%; +264 K), or 135 K (26%; +84 K) with graphite, against 66 K. Those figures count as 650 °C the 2 that didn't grow below that, and the 7 that didn't decompose (1 with graphite)."], "members": [{"member": "Ru(C2H5)Cp(CO)2", "note": "In the model all sites are alike, and each fragment and top has the best place that was found, so on this face every site can act as the step's edge, and the terraces have no paths of their own. As the precursor lands, a ligand already lets go of much of its hold on the metal, so its binding includes that, and its first barriers aren't those of the whole molecule. Whether a search finds such a form is partly chance, and can make similar precursors' binding differ by over 2 eV. The precursor's carbon has no sink in the model's main runs, so any that stays shuts the face, and limits the growth by assumption. A lack of deposition by the precursor alone, or a window's upper end, is therefore no sign that it's stable. In the other limit, if its carbon can also become graphite with no barrier, which may be too easy, the precursor alone first goes on depositing at 300 °C in rev-vdW-DF2. Only bare C atoms and chains become graphite, so any other fragments can jam the face, and delay that by over 100 K. Near or below the simulated amounts of O*, DFT's layers rebuild the face or react, so their saturation is unsure, and a real face may go on reacting.", "rev-vdW-DF2": 573.0, "r²SCAN+rVV10": 623.0, "optB88-vdW": 573.0}, {"member": "Ru(C6H6)(chd)", "note": "At 300 °C in optB88-vdW the deposit rises in step with the precursor's dose, though the precursor alone deposits almost nothing. That run has only the shared steps, and may crowd the precursor's own O, N or Si differently, so either result may be false. In the model all sites are alike, and each fragment and top has the best place that was found, so on this face every site can act as the step's edge, and the terraces have no paths of their own. As the precursor lands, a ligand already lets go of much of its hold on the metal, so its binding includes that, and its first barriers aren't those of the whole molecule. Whether a search finds such a form is partly chance, and can make similar precursors' binding differ by over 2 eV. The precursor's carbon has no sink in the model's main runs, so any that stays shuts the face, and limits the growth by assumption. A lack of deposition by the precursor alone, or a window's upper end, is therefore no sign that it's stable. In the other limit, if its carbon can also become graphite with no barrier, which may be too easy, the precursor alone first goes on depositing at 300 °C in rev-vdW-DF2. Only bare C atoms and chains become graphite, so any other fragments can jam the face, and delay that by over 100 K.", "rev-vdW-DF2": 573.0, "r²SCAN+rVV10": 623.0, "optB88-vdW": 573.0, "RPBE": 498.0}, {"member": "Ru(CH2CHCHCH2)(PhEt)", "note": "No temperature can be given in r²SCAN+rVV10. In the model all sites are alike, and each fragment and top has the best place that was found, so on this face every site can act as the step's edge, and the terraces have no paths of their own. As the precursor lands, a ligand already lets go of much of its hold on the metal, so its binding includes that, and its first barriers aren't those of the whole molecule. Whether a search finds such a form is partly chance, and can make similar precursors' binding differ by over 2 eV. The precursor's carbon has no sink in the model's main runs, so any that stays shuts the face, and limits the growth by assumption. A lack of deposition by the precursor alone, or a window's upper end, is therefore no sign that it's stable. In the other limit, if its carbon can also become graphite with no barrier, which may be too easy, the precursor alone first goes on depositing at 625 °C in rev-vdW-DF2. Only bare C atoms and chains become graphite, so any other fragments can jam the face, and delay that by over 100 K.", "rev-vdW-DF2": 898.0, "optB88-vdW": 473.0, "RPBE": 473.0}, {"member": "Ru(EtCp)(dmpd)", "note": "In the model all sites are alike, and each fragment and top has the best place that was found, so on this face every site can act as the step's edge, and the terraces have no paths of their own. As the precursor lands, a ligand already lets go of much of its hold on the metal, so its binding includes that, and its first barriers aren't those of the whole molecule. Whether a search finds such a form is partly chance, and can make similar precursors' binding differ by over 2 eV. The precursor's carbon has no sink in the model's main runs, so any that stays shuts the face, and limits the growth by assumption. A lack of deposition by the precursor alone, or a window's upper end, is therefore no sign that it's stable. In the other limit, if its carbon can also become graphite with no barrier, which may be too easy, the precursor alone first goes on depositing at 275 °C in rev-vdW-DF2. Only bare C atoms and chains become graphite, so any other fragments can jam the face, and delay that by over 100 K.", "r²SCAN+rVV10": 598.0, "optB88-vdW": 573.0}, {"member": "Ru(EtCp)2", "note": "In the model all sites are alike, and each fragment and top has the best place that was found, so on this face every site can act as the step's edge, and the terraces have no paths of their own. As the precursor lands, a ligand already lets go of much of its hold on the metal, so its binding includes that, and its first barriers aren't those of the whole molecule. Whether a search finds such a form is partly chance, and can make similar precursors' binding differ by over 2 eV. The precursor's carbon has no sink in the model's main runs, so any that stays shuts the face, and limits the growth by assumption. A lack of deposition by the precursor alone, or a window's upper end, is therefore no sign that it's stable. In the other limit, if its carbon can also become graphite with no barrier, which may be too easy, the precursor alone first goes on depositing at 300 °C in rev-vdW-DF2. Only bare C atoms and chains become graphite, so any other fragments can jam the face, and delay that by over 100 K.", "rev-vdW-DF2": 573.0, "r²SCAN+rVV10": 623.0, "optB88-vdW": 573.0, "RPBE": 773.0}, {"member": "Ru(Me-amd)2(CO)2", "note": "With shared crowding, 348 K. In the model all sites are alike, and each fragment and top has the best place that was found, so on this face every site can act as the step's edge, and the terraces have no paths of their own. As the precursor lands, a ligand already lets go of much of its hold on the metal, so its binding includes that, and its first barriers aren't those of the whole molecule. Whether a search finds such a form is partly chance, and can make similar precursors' binding differ by over 2 eV. The precursor's carbon has no sink in the model's main runs, so any that stays shuts the face, and limits the growth by assumption. A lack of deposition by the precursor alone, or a window's upper end, is therefore no sign that it's stable. In the other limit, if its carbon can also become graphite with no barrier, which may be too easy, the precursor alone first goes on depositing at 125 °C in rev-vdW-DF2. Only bare C atoms and chains become graphite, so any other fragments can jam the face, and delay that by over 100 K. Near or below the simulated amounts of O*, DFT's layers rebuild the face or react, so their saturation is unsure, and a real face may go on reacting.", "r²SCAN+rVV10": 423.0, "optB88-vdW": 448.0}, {"member": "Ru(PhEt)(chd)", "note": "In the model all sites are alike, and each fragment and top has the best place that was found, so on this face every site can act as the step's edge, and the terraces have no paths of their own. As the precursor lands, a ligand already lets go of much of its hold on the metal, so its binding includes that, and its first barriers aren't those of the whole molecule. Whether a search finds such a form is partly chance, and can make similar precursors' binding differ by over 2 eV. The precursor's carbon has no sink in the model's main runs, so any that stays shuts the face, and limits the growth by assumption. A lack of deposition by the precursor alone, or a window's upper end, is therefore no sign that it's stable. In the other limit, if its carbon can also become graphite with no barrier, which may be too easy, the precursor alone first goes on depositing at 275 °C in rev-vdW-DF2. Only bare C atoms and chains become graphite, so any other fragments can jam the face, and delay that by over 100 K.", "optB88-vdW": 423.0, "RPBE": 473.0}, {"member": "Ru(acac)2(CO)2", "note": "No temperature can be given in RPBE. In the model all sites are alike, and each fragment and top has the best place that was found, so on this face every site can act as the step's edge, and the terraces have no paths of their own. The precursor's carbon has no sink in the model's main runs, so any that stays shuts the face, and limits the growth by assumption. A lack of deposition by the precursor alone, or a window's upper end, is therefore no sign that it's stable. In the other limit, if its carbon can also become graphite with no barrier, which may be too easy, the precursor alone first goes on depositing at 250 °C in rev-vdW-DF2. Only bare C atoms and chains become graphite, so any other fragments can jam the face, and delay that by over 100 K. Near or below the simulated amounts of O*, DFT's layers rebuild the face or react, so their saturation is unsure, and a real face may go on reacting.", "rev-vdW-DF2": 523.0, "optB88-vdW": 523.0}, {"member": "Ru(acac)3", "note": "No temperature can be given in RPBE. In the model all sites are alike, and each fragment and top has the best place that was found, so on this face every site can act as the step's edge, and the terraces have no paths of their own. As the precursor lands, a ligand already lets go of much of its hold on the metal, so its binding includes that, and its first barriers aren't those of the whole molecule. Whether a search finds such a form is partly chance, and can make similar precursors' binding differ by over 2 eV. The precursor's carbon has no sink in the model's main runs, so any that stays shuts the face, and limits the growth by assumption. A lack of deposition by the precursor alone, or a window's upper end, is therefore no sign that it's stable. In the other limit, if its carbon can also become graphite with no barrier, which may be too easy, the precursor alone first goes on depositing at 250 °C in rev-vdW-DF2. Only bare C atoms and chains become graphite, so any other fragments can jam the face, and delay that by over 100 K. Near or below the simulated amounts of O*, DFT's layers rebuild the face or react, so their saturation is unsure, and a real face may go on reacting.", "rev-vdW-DF2": 523.0, "optB88-vdW": 523.0}, {"member": "Ru(chd)(CO)3", "note": "Perhaps lower in rev-vdW-DF2, optB88-vdW and RPBE. In the model all sites are alike, and each fragment and top has the best place that was found, so on this face every site can act as the step's edge, and the terraces have no paths of their own. As the precursor lands, a ligand already lets go of much of its hold on the metal, so its binding includes that, and its first barriers aren't those of the whole molecule. Whether a search finds such a form is partly chance, and can make similar precursors' binding differ by over 2 eV. The precursor's carbon has no sink in the model's main runs, so any that stays shuts the face, and limits the growth by assumption. A lack of deposition by the precursor alone, or a window's upper end, is therefore no sign that it's stable. In the other limit, if its carbon can also become graphite with no barrier, which may be too easy, the precursor alone first goes on depositing at 50 °C in rev-vdW-DF2. Only bare C atoms and chains become graphite, so any other fragments can jam the face, and delay that by over 100 K. Near or below the simulated amounts of O*, DFT's layers rebuild the face or react, so their saturation is unsure, and a real face may go on reacting.", "r²SCAN+rVV10": 348.0}, {"member": "Ru(cymene)(chd)", "note": "In the model all sites are alike, and each fragment and top has the best place that was found, so on this face every site can act as the step's edge, and the terraces have no paths of their own. As the precursor lands, a ligand already lets go of much of its hold on the metal, so its binding includes that, and its first barriers aren't those of the whole molecule. Whether a search finds such a form is partly chance, and can make similar precursors' binding differ by over 2 eV. The precursor's carbon has no sink in the model's main runs, so any that stays shuts the face, and limits the growth by assumption. A lack of deposition by the precursor alone, or a window's upper end, is therefore no sign that it's stable. In the other limit, if its carbon can also become graphite with no barrier, which may be too easy, the precursor alone first goes on depositing at 225 °C in rev-vdW-DF2. Only bare C atoms and chains become graphite, so any other fragments can jam the face, and delay that by over 100 K.", "rev-vdW-DF2": 498.0, "optB88-vdW": 448.0}, {"member": "Ru(dmbd)(CO)3", "note": "With shared crowding, 448 K. In the model all sites are alike, and each fragment and top has the best place that was found, so on this face every site can act as the step's edge, and the terraces have no paths of their own. As the precursor lands, a ligand already lets go of much of its hold on the metal, so its binding includes that, and its first barriers aren't those of the whole molecule. Whether a search finds such a form is partly chance, and can make similar precursors' binding differ by over 2 eV. The precursor's carbon has no sink in the model's main runs, so any that stays shuts the face, and limits the growth by assumption. A lack of deposition by the precursor alone, or a window's upper end, is therefore no sign that it's stable. In the other limit, if its carbon can also become graphite with no barrier, which may be too easy, the precursor alone first goes on depositing at 200 °C in rev-vdW-DF2. Only bare C atoms and chains become graphite, so any other fragments can jam the face, and delay that by over 100 K. Near or below the simulated amounts of O*, DFT's layers rebuild the face or react, so their saturation is unsure, and a real face may go on reacting.", "rev-vdW-DF2": 473.0, "r²SCAN+rVV10": 498.0, "optB88-vdW": 473.0, "RPBE": 473.0}, {"member": "Ru(dmpd)2", "note": "In the model all sites are alike, and each fragment and top has the best place that was found, so on this face every site can act as the step's edge, and the terraces have no paths of their own. As the precursor lands, a ligand already lets go of much of its hold on the metal, so its binding includes that, and its first barriers aren't those of the whole molecule. Whether a search finds such a form is partly chance, and can make similar precursors' binding differ by over 2 eV. The precursor's carbon has no sink in the model's main runs, so any that stays shuts the face, and limits the growth by assumption. A lack of deposition by the precursor alone, or a window's upper end, is therefore no sign that it's stable. In the other limit, if its carbon can also become graphite with no barrier, which may be too easy, the precursor alone first goes on depositing at 175 °C in rev-vdW-DF2. Only bare C atoms and chains become graphite, so any other fragments can jam the face, and delay that by over 100 K.", "rev-vdW-DF2": 448.0, "r²SCAN+rVV10": 498.0, "optB88-vdW": 473.0, "RPBE": 473.0}, {"member": "Ru(tmm)(CO)3", "note": "In the model all sites are alike, and each fragment and top has the best place that was found, so on this face every site can act as the step's edge, and the terraces have no paths of their own. As the precursor lands, a ligand already lets go of much of its hold on the metal, so its binding includes that, and its first barriers aren't those of the whole molecule. Whether a search finds such a form is partly chance, and can make similar precursors' binding differ by over 2 eV. The precursor's carbon has no sink in the model's main runs, so any that stays shuts the face, and limits the growth by assumption. A lack of deposition by the precursor alone, or a window's upper end, is therefore no sign that it's stable. In the other limit, if its carbon can also become graphite with no barrier, which may be too easy, the precursor alone first goes on depositing at 125 °C in rev-vdW-DF2. Only bare C atoms and chains become graphite, so any other fragments can jam the face, and delay that by over 100 K. Near or below the simulated amounts of O*, DFT's layers rebuild the face or react, so their saturation is unsure, and a real face may go on reacting.", "r²SCAN+rVV10": 423.0}, {"member": "RuCp2", "note": "In the model all sites are alike, and each fragment and top has the best place that was found, so on this face every site can act as the step's edge, and the terraces have no paths of their own. As the precursor lands, a ligand already lets go of much of its hold on the metal, so its binding includes that, and its first barriers aren't those of the whole molecule. Whether a search finds such a form is partly chance, and can make similar precursors' binding differ by over 2 eV. The precursor's carbon has no sink in the model's main runs, so any that stays shuts the face, and limits the growth by assumption. A lack of deposition by the precursor alone, or a window's upper end, is therefore no sign that it's stable. In the other limit, if its carbon can also become graphite with no barrier, which may be too easy, the precursor alone first goes on depositing at 300 °C in rev-vdW-DF2. Only bare C atoms and chains become graphite, so any other fragments can jam the face, and delay that by over 100 K.", "rev-vdW-DF2": 573.0, "r²SCAN+rVV10": 623.0, "optB88-vdW": 573.0, "RPBE": 573.0}]}, {"quantity": "the width of the film's window of self-limited growth up to 400 °C, in K (25 for each temperature in it)", "methods_and_checks": ["Our own mean-field simulations of thermal ALD on one face of the film, every 25 °C from 50 to 650 °C, with rate constants from plane-wave DFT: rev-vdW-DF2's structures and vibrations, and each functional's single points. Doses are 10 Pa of the precursor for 2 s and 100 Pa of each co-reactant for 10 s. optB88-vdW is close kin to rev-vdW-DF2, and RPBE has no dispersion, which can give a molecule a false barrier to landing. The model has only the film's own surface and buries free carbon only where a quantity says so, so it can miss the decomposition that ends a real window. It assumes that by-products never return, so that an uphill cycle can run, that a dose of Si or B limits itself, and that just one layer of a compound film can react in a cycle, and mixes freely. It also assumes that H and a co-reactant's own species don't crowd the precursor's, though in DFT's layers they do. Many windows rest on that, so a note gives rev-vdW-DF2's value with shared crowding where it differs. Each cycle has its own list of steps, whose choice can change a carbon-bearing precursor's growth hundreds of times, and decide whether there is any. A full layer can jam, since a step's products need their whole size in it, which can give a false lack of growth. Growth can be very sensitive to those sizes: making one residue 7% smaller cut one cycle's a hundredfold, and giving fragments that differ only in H their own sizes, in place of one, moved some onsets by over 200 K, in several functionals alike. Growth counts as the film's where it's near its composition, the precursor doesn't go on depositing with its residues, and no one foreign solid stays favoured, with over one atom a nm² of its foreign elements on the face, through all the doses (in unlimited growth, the precursor's) of the last cycle, or of most of the last ones where they swing. One usually is after some dose, so a real film may be impure. Growth doesn't count as self-limited where a longer dose of the precursor, or of a co-reactant with Al or Zn, was found to raise the deposit steeply, to several layers. All four functionals put every checked deposition from a halide, a carbonyl or RuO4 too far uphill, by about half of its enthalpy's mean size, so a lack of growth, or etching, may be false even where they agree. This model missed our pass mark against published processes (70% of each outcome right, and temperatures within 50 K, better than guessing their median and 75% in order). So did an earlier version, whose cases guided its changes. It ran at its own doses, on flat faces, and is fitted to no case, but wasn't built blind to any. Growth counted, self-limited or not, at any temperature that the paper tried, unless one foreign solid stayed favoured. The figures are rev-vdW-DF2's. Its new cases are too few for a pass. Of 6 processes that grew the metal, it grew it in 3, but all of those are just old cases with one more dose. In 6 that grew an oxide or a nitride, it grew no metal, but nothing else either. For 7 precursors, its temperatures of decomposition were a mean 219 K from the published ones (42% of the absolute temperature; +162 K with its sign), or 120 K (23%; +40 K) if their carbon can become graphite, against 85 K for guessing their median. Many of the published ones are only upper bounds, and one is disputed. On the old cases, which are no test of the changes, it grew the metal in 19 of the 24 that did (RPBE in 4, and rev-vdW-DF2 in 2 if every adsorbate crowds every other), and wrongly in 3 of the 11 that didn't. It was off by 78 K (16%; +58 K) in 18 lowest reported temperatures of growth, against 47 K for guessing, and by 267 K (50%; +255 K) in 8 of decomposition, or 126 K (24%; +37 K) with graphite, against 86 K. Temperatures outside 50 to 650 °C count as those ends, and without graphite 9 of the 15 precursors didn't decompose below 650 °C. Most of the processes that grew the metal burn the ligands of Ru, Rh or Ir, and none confirms the model's growth from a chloride, or of a silicide or an aluminide. The model also missed our pass mark on published processes for Co, Cu, Ni, Pt, W and four nitrides, with no silicide or aluminide among them. They were listed beforehand, but the model was then changed after runs on closely related cycles, and a few weren't calculated. In rev-vdW-DF2 it grew the metal in 13 of 15 that did (7 if every adsorbate crowds every other, and 4 in RPBE), though two of those were only a Cu precursor's own decomposition. The count stayed at 13 until more of nitrogen's steps were added, which made it 14, but that came after these results had been seen, so the gain is no test. It grew the metal in just 2 of 12 more that had been set aside as poorer tests. It grew a conducting nitride in 2 of 10 that did, and only from 450 °C. Of 28 that gave an oxide, another nitride or nothing, it wrongly grew the conductor in 11 (4 with that crowding), and nothing in 14. With O₂ or O₃ as the only co-reactant, all 12 processes of Co, Cu, Ni and W really gave oxides, but it gave the metal in 7. It was off by a mean 122 K (23% of the absolute temperature; +89 K with its sign) in 11 lowest reported temperatures of growth, most of all on the nitrides, against 79 K for guessing their median. In 11 temperatures of decomposition, many only bounds and none on Cu or Ni, it was off by 264 K (51%; +264 K), or 135 K (26%; +84 K) with graphite, against 66 K. Those figures count as 650 °C the 2 that didn't grow below that, and the 7 that didn't decompose (1 with graphite)."], "members": [{"member": "Ru(C2H5)Cp(CO)2", "note": "With shared crowding, 25 K. The precursor's own deposition leaves 125 K of rev-vdW-DF2's window if its carbon can also become graphite with no barrier. At 300 °C rev-vdW-DF2 favours solid C after Ru(C2H5)Cp(CO)2, by 0.06 eV an atom; and RuO2 after O3, by 0.68 eV an atom. The model keeps such atoms on top, for another dose to remove, so a real film may be less pure, or that solid. In the model all sites are alike, and each fragment and top has the best place that was found, so on this face every site can act as the step's edge, and the terraces have no paths of their own. As the precursor lands, a ligand already lets go of much of its hold on the metal, so its binding includes that, and its first barriers aren't those of the whole molecule. Whether a search finds such a form is partly chance, and can make similar precursors' binding differ by over 2 eV. The precursor's carbon has no sink in the model's main runs, so any that stays shuts the face, and limits the growth by assumption. A lack of deposition by the precursor alone, or a window's upper end, is therefore no sign that it's stable. In the other limit, if its carbon can also become graphite with no barrier, which may be too easy, the precursor alone first goes on depositing at 300 °C in rev-vdW-DF2. Only bare C atoms and chains become graphite, so any other fragments can jam the face, and delay that by over 100 K. RuO2 or RuO3 leaves as fast as its vapour pressure in the model allows at 550 to 650 °C in rev-vdW-DF2; 600 to 650 °C in r²SCAN+rVV10; 525 to 650 °C in optB88-vdW; 400 to 600 °C in RPBE. That rate is an upper bound, and the pressure can be several powers of ten off, so any etching, onset or end of growth there is unsure. Up to 400 °C the film is etched as RuO4 in only some functionals (275 to 400 °C in RPBE), so that may be their error. Near or below the simulated amounts of O*, DFT's layers rebuild the face or react, so their saturation is unsure, and a real face may go on reacting.", "rev-vdW-DF2": 250.0, "r²SCAN+rVV10": 225.0, "optB88-vdW": 225.0, "RPBE": 75.0}, {"member": "Ru(C6H6)(chd)", "note": "At 300 °C in optB88-vdW the deposit rises in step with the precursor's dose, though the precursor alone deposits almost nothing. That run has only the shared steps, and may crowd the precursor's own O, N or Si differently, so either result may be false. In the model all sites are alike, and each fragment and top has the best place that was found, so on this face every site can act as the step's edge, and the terraces have no paths of their own. As the precursor lands, a ligand already lets go of much of its hold on the metal, so its binding includes that, and its first barriers aren't those of the whole molecule. Whether a search finds such a form is partly chance, and can make similar precursors' binding differ by over 2 eV. The precursor's carbon has no sink in the model's main runs, so any that stays shuts the face, and limits the growth by assumption. A lack of deposition by the precursor alone, or a window's upper end, is therefore no sign that it's stable. In the other limit, if its carbon can also become graphite with no barrier, which may be too easy, the precursor alone first goes on depositing at 300 °C in rev-vdW-DF2. Only bare C atoms and chains become graphite, so any other fragments can jam the face, and delay that by over 100 K. RuO2 or RuO3 leaves as fast as its vapour pressure in the model allows at 550 to 650 °C in rev-vdW-DF2; 600 to 650 °C in r²SCAN+rVV10; 525 to 650 °C in optB88-vdW; 400 to 600 °C in RPBE. That rate is an upper bound, and the pressure can be several powers of ten off, so any etching, onset or end of growth there is unsure. Growth counts as self-limited at 500 °C in rev-vdW-DF2; 550 °C in r²SCAN+rVV10; 500 to 525 °C in optB88-vdW, though it's unlimited at a lower temperature. Only thresholds tell the two apart, so it may still rise in step with the dose. At 275 °C in optB88-vdW the cycles don't settle, but swing, and their mean is given. Such swings need the model's uniform layer, and may not be real. Up to 400 °C the film is etched as RuO4 in only some functionals (300 to 400 °C in RPBE), so that may be their error. Near or below the simulated amounts of O*, DFT's layers rebuild the face or react, so their saturation is unsure, and a real face may go on reacting.", "rev-vdW-DF2": 0.0, "r²SCAN+rVV10": 0.0, "optB88-vdW": 0.0, "RPBE": 25.0}, {"member": "Ru(CH2CHCHCH2)(PhEt)", "note": "With shared crowding, 0 K. At 250 °C rev-vdW-DF2 favours solid C after Ru(CH2CHCHCH2)(PhEt), by 0.44 eV an atom; and RuO2 after O3, by 0.72 eV an atom. The model keeps such atoms on top, for another dose to remove, so a real film may be less pure, or that solid. In the model all sites are alike, and each fragment and top has the best place that was found, so on this face every site can act as the step's edge, and the terraces have no paths of their own. As the precursor lands, a ligand already lets go of much of its hold on the metal, so its binding includes that, and its first barriers aren't those of the whole molecule. Whether a search finds such a form is partly chance, and can make similar precursors' binding differ by over 2 eV. The precursor's carbon has no sink in the model's main runs, so any that stays shuts the face, and limits the growth by assumption. A lack of deposition by the precursor alone, or a window's upper end, is therefore no sign that it's stable. In the other limit, if its carbon can also become graphite with no barrier, which may be too easy, the precursor alone first goes on depositing at 625 °C in rev-vdW-DF2. Only bare C atoms and chains become graphite, so any other fragments can jam the face, and delay that by over 100 K. RuO2 or RuO3 leaves as fast as its vapour pressure in the model allows at 550 to 650 °C in rev-vdW-DF2; 600 to 650 °C in r²SCAN+rVV10; 525 to 650 °C in optB88-vdW; 400 to 600 °C in RPBE. That rate is an upper bound, and the pressure can be several powers of ten off, so any etching, onset or end of growth there is unsure. Growth counts as self-limited at 400 to 500 °C in rev-vdW-DF2; 375 to 525 °C in r²SCAN+rVV10; 525 °C in optB88-vdW, though it's unlimited at a lower temperature. Only thresholds tell the two apart, so it may still rise in step with the dose. Up to 400 °C the film is etched as RuO4 in only some functionals (200 and 325 to 400 °C in RPBE), so that may be their error. Near or below the simulated amounts of O*, DFT's layers rebuild the face or react, so their saturation is unsure, and a real face may go on reacting.", "rev-vdW-DF2": 150.0, "r²SCAN+rVV10": 175.0, "optB88-vdW": 0.0, "RPBE": 0.0}, {"member": "Ru(EtCp)(dmpd)", "note": "With shared crowding, 25 K. The precursor's own deposition leaves 125 K of rev-vdW-DF2's window if its carbon can also become graphite with no barrier. At 300 °C rev-vdW-DF2 favours solid C after Ru(EtCp)(dmpd), by 0.08 eV an atom; and RuO2 after O3, by 0.68 eV an atom. The model keeps such atoms on top, for another dose to remove, so a real film may be less pure, or that solid. In the model all sites are alike, and each fragment and top has the best place that was found, so on this face every site can act as the step's edge, and the terraces have no paths of their own. As the precursor lands, a ligand already lets go of much of its hold on the metal, so its binding includes that, and its first barriers aren't those of the whole molecule. Whether a search finds such a form is partly chance, and can make similar precursors' binding differ by over 2 eV. The precursor's carbon has no sink in the model's main runs, so any that stays shuts the face, and limits the growth by assumption. A lack of deposition by the precursor alone, or a window's upper end, is therefore no sign that it's stable. In the other limit, if its carbon can also become graphite with no barrier, which may be too easy, the precursor alone first goes on depositing at 275 °C in rev-vdW-DF2. Only bare C atoms and chains become graphite, so any other fragments can jam the face, and delay that by over 100 K. RuO2 or RuO3 leaves as fast as its vapour pressure in the model allows at 550 to 650 °C in rev-vdW-DF2; 600 to 650 °C in r²SCAN+rVV10; 525 to 650 °C in optB88-vdW; 400 to 600 °C in RPBE. That rate is an upper bound, and the pressure can be several powers of ten off, so any etching, onset or end of growth there is unsure. Up to 400 °C the film is etched as RuO4 in only some functionals (250 to 400 °C in RPBE), so that may be their error. Near or below the simulated amounts of O*, DFT's layers rebuild the face or react, so their saturation is unsure, and a real face may go on reacting.", "rev-vdW-DF2": 250.0, "r²SCAN+rVV10": 225.0, "optB88-vdW": 225.0, "RPBE": 75.0}, {"member": "Ru(EtCp)2", "note": "With shared crowding, 0 K. The precursor's own deposition leaves 125 K of rev-vdW-DF2's window if its carbon can also become graphite with no barrier. At 300 °C rev-vdW-DF2 favours solid RuO2 after O3, by 0.68 eV an atom. The model keeps such atoms on top, for another dose to remove, so a real film may be less pure, or that solid. In the model all sites are alike, and each fragment and top has the best place that was found, so on this face every site can act as the step's edge, and the terraces have no paths of their own. As the precursor lands, a ligand already lets go of much of its hold on the metal, so its binding includes that, and its first barriers aren't those of the whole molecule. Whether a search finds such a form is partly chance, and can make similar precursors' binding differ by over 2 eV. The precursor's carbon has no sink in the model's main runs, so any that stays shuts the face, and limits the growth by assumption. A lack of deposition by the precursor alone, or a window's upper end, is therefore no sign that it's stable. In the other limit, if its carbon can also become graphite with no barrier, which may be too easy, the precursor alone first goes on depositing at 300 °C in rev-vdW-DF2. Only bare C atoms and chains become graphite, so any other fragments can jam the face, and delay that by over 100 K. RuO2 or RuO3 leaves as fast as its vapour pressure in the model allows at 550 to 650 °C in rev-vdW-DF2; 600 to 650 °C in r²SCAN+rVV10; 525 to 650 °C in optB88-vdW; 400 to 600 °C in RPBE. That rate is an upper bound, and the pressure can be several powers of ten off, so any etching, onset or end of growth there is unsure. Up to 400 °C the film is etched as RuO4 in only some functionals (200 to 400 °C in RPBE), so that may be their error. Near or below the simulated amounts of O*, DFT's layers rebuild the face or react, so their saturation is unsure, and a real face may go on reacting.", "rev-vdW-DF2": 250.0, "r²SCAN+rVV10": 225.0, "optB88-vdW": 225.0, "RPBE": 0.0}, {"member": "Ru(Me-amd)2(CO)2", "note": "With shared crowding, 0 K. The precursor's own deposition leaves 0 K of rev-vdW-DF2's window if its carbon can also become graphite with no barrier. At 325 °C rev-vdW-DF2 favours solid RuO2 after O3, by 0.66 eV an atom. The model keeps such atoms on top, for another dose to remove, so a real film may be less pure, or that solid. In the model all sites are alike, and each fragment and top has the best place that was found, so on this face every site can act as the step's edge, and the terraces have no paths of their own. As the precursor lands, a ligand already lets go of much of its hold on the metal, so its binding includes that, and its first barriers aren't those of the whole molecule. Whether a search finds such a form is partly chance, and can make similar precursors' binding differ by over 2 eV. The precursor's carbon has no sink in the model's main runs, so any that stays shuts the face, and limits the growth by assumption. A lack of deposition by the precursor alone, or a window's upper end, is therefore no sign that it's stable. In the other limit, if its carbon can also become graphite with no barrier, which may be too easy, the precursor alone first goes on depositing at 125 °C in rev-vdW-DF2. Only bare C atoms and chains become graphite, so any other fragments can jam the face, and delay that by over 100 K. RuO2 or RuO3 leaves as fast as its vapour pressure in the model allows at 550 to 650 °C in rev-vdW-DF2; 600 to 650 °C in r²SCAN+rVV10; 525 to 650 °C in optB88-vdW; 400 to 600 °C in RPBE. That rate is an upper bound, and the pressure can be several powers of ten off, so any etching, onset or end of growth there is unsure. Growth counts as self-limited at 125 and 250 to 525 °C in optB88-vdW, though it's unlimited at a lower temperature. Only thresholds tell the two apart, so it may still rise in step with the dose. At 125 °C in optB88-vdW the cycles don't settle, but swing, and their mean is given. Such swings need the model's uniform layer, and may not be real. Up to 400 °C the film is etched as RuO4 in only some functionals (300 to 400 °C in RPBE), so that may be their error. Near or below the simulated amounts of O*, DFT's layers rebuild the face or react, so their saturation is unsure, and a real face may go on reacting.", "rev-vdW-DF2": 200.0, "r²SCAN+rVV10": 200.0, "optB88-vdW": 175.0, "RPBE": 0.0}, {"member": "Ru(PhEt)(chd)", "note": "In the model all sites are alike, and each fragment and top has the best place that was found, so on this face every site can act as the step's edge, and the terraces have no paths of their own. As the precursor lands, a ligand already lets go of much of its hold on the metal, so its binding includes that, and its first barriers aren't those of the whole molecule. Whether a search finds such a form is partly chance, and can make similar precursors' binding differ by over 2 eV. The precursor's carbon has no sink in the model's main runs, so any that stays shuts the face, and limits the growth by assumption. A lack of deposition by the precursor alone, or a window's upper end, is therefore no sign that it's stable. In the other limit, if its carbon can also become graphite with no barrier, which may be too easy, the precursor alone first goes on depositing at 275 °C in rev-vdW-DF2. Only bare C atoms and chains become graphite, so any other fragments can jam the face, and delay that by over 100 K. RuO2 or RuO3 leaves as fast as its vapour pressure in the model allows at 550 to 650 °C in rev-vdW-DF2; 600 to 650 °C in r²SCAN+rVV10; 525 to 650 °C in optB88-vdW; 400 to 600 °C in RPBE. That rate is an upper bound, and the pressure can be several powers of ten off, so any etching, onset or end of growth there is unsure. At 275 °C in rev-vdW-DF2; 275 °C in r²SCAN+rVV10; 225 °C in RPBE the cycles don't settle, but swing, and their mean is given. Such swings need the model's uniform layer, and may not be real. Up to 400 °C the film is etched as RuO4 in only some functionals (350 to 400 °C in RPBE), so that may be their error. Near or below the simulated amounts of O*, DFT's layers rebuild the face or react, so their saturation is unsure, and a real face may go on reacting.", "rev-vdW-DF2": 0.0, "r²SCAN+rVV10": 0.0, "optB88-vdW": 0.0, "RPBE": 0.0}, {"member": "Ru(acac)2(CO)2", "note": "With shared crowding, 0 K. The precursor's own deposition leaves 50 K of rev-vdW-DF2's window if its carbon can also become graphite with no barrier. At 325 °C rev-vdW-DF2 favours solid C after Ru(acac)2(CO)2, by 0.51 eV an atom; and RuO2 after O3, by 0.66 eV an atom. The model keeps such atoms on top, for another dose to remove, so a real film may be less pure, or that solid. In the model all sites are alike, and each fragment and top has the best place that was found, so on this face every site can act as the step's edge, and the terraces have no paths of their own. The precursor's carbon has no sink in the model's main runs, so any that stays shuts the face, and limits the growth by assumption. A lack of deposition by the precursor alone, or a window's upper end, is therefore no sign that it's stable. In the other limit, if its carbon can also become graphite with no barrier, which may be too easy, the precursor alone first goes on depositing at 250 °C in rev-vdW-DF2. Only bare C atoms and chains become graphite, so any other fragments can jam the face, and delay that by over 100 K. RuO2 or RuO3 leaves as fast as its vapour pressure in the model allows at 550 to 650 °C in rev-vdW-DF2; 600 to 650 °C in r²SCAN+rVV10; 525 to 650 °C in optB88-vdW; 400 to 600 °C in RPBE. That rate is an upper bound, and the pressure can be several powers of ten off, so any etching, onset or end of growth there is unsure. Up to 400 °C the film is etched as RuO4 in only some functionals (250 to 400 °C in RPBE), so that may be their error. Near or below the simulated amounts of O*, DFT's layers rebuild the face or react, so their saturation is unsure, and a real face may go on reacting.", "rev-vdW-DF2": 200.0, "r²SCAN+rVV10": 250.0, "optB88-vdW": 200.0, "RPBE": 25.0}, {"member": "Ru(acac)3", "note": "With shared crowding, 0 K. The precursor's own deposition leaves 75 K of rev-vdW-DF2's window if its carbon can also become graphite with no barrier. At 300 °C rev-vdW-DF2 favours solid C after Ru(acac)3, by 0.52 eV an atom; and RuO2 after O3, by 0.68 eV an atom. The model keeps such atoms on top, for another dose to remove, so a real film may be less pure, or that solid. In the model all sites are alike, and each fragment and top has the best place that was found, so on this face every site can act as the step's edge, and the terraces have no paths of their own. As the precursor lands, a ligand already lets go of much of its hold on the metal, so its binding includes that, and its first barriers aren't those of the whole molecule. Whether a search finds such a form is partly chance, and can make similar precursors' binding differ by over 2 eV. The precursor's carbon has no sink in the model's main runs, so any that stays shuts the face, and limits the growth by assumption. A lack of deposition by the precursor alone, or a window's upper end, is therefore no sign that it's stable. In the other limit, if its carbon can also become graphite with no barrier, which may be too easy, the precursor alone first goes on depositing at 250 °C in rev-vdW-DF2. Only bare C atoms and chains become graphite, so any other fragments can jam the face, and delay that by over 100 K. RuO2 or RuO3 leaves as fast as its vapour pressure in the model allows at 550 to 650 °C in rev-vdW-DF2; 600 to 650 °C in r²SCAN+rVV10; 525 to 650 °C in optB88-vdW; 400 to 600 °C in RPBE. That rate is an upper bound, and the pressure can be several powers of ten off, so any etching, onset or end of growth there is unsure. Up to 400 °C the film is etched as RuO4 in only some functionals (250 to 400 °C in RPBE), so that may be their error. Near or below the simulated amounts of O*, DFT's layers rebuild the face or react, so their saturation is unsure, and a real face may go on reacting.", "rev-vdW-DF2": 225.0, "r²SCAN+rVV10": 275.0, "optB88-vdW": 200.0, "RPBE": 75.0}, {"member": "Ru(chd)(CO)3", "note": "With shared crowding, 0 K. At 50 °C rev-vdW-DF2 favours solid C after Ru(chd)(CO)3, by 0.05 eV an atom; and RuO2 after O3, by 0.89 eV an atom. The model keeps such atoms on top, for another dose to remove, so a real film may be less pure, or that solid. In the model all sites are alike, and each fragment and top has the best place that was found, so on this face every site can act as the step's edge, and the terraces have no paths of their own. As the precursor lands, a ligand already lets go of much of its hold on the metal, so its binding includes that, and its first barriers aren't those of the whole molecule. Whether a search finds such a form is partly chance, and can make similar precursors' binding differ by over 2 eV. The precursor's carbon has no sink in the model's main runs, so any that stays shuts the face, and limits the growth by assumption. A lack of deposition by the precursor alone, or a window's upper end, is therefore no sign that it's stable. In the other limit, if its carbon can also become graphite with no barrier, which may be too easy, the precursor alone first goes on depositing at 50 °C in rev-vdW-DF2. Only bare C atoms and chains become graphite, so any other fragments can jam the face, and delay that by over 100 K. RuO2 or RuO3 leaves as fast as its vapour pressure in the model allows at 550 to 650 °C in rev-vdW-DF2; 600 to 650 °C in r²SCAN+rVV10; 525 to 650 °C in optB88-vdW; 400 to 600 °C in RPBE. That rate is an upper bound, and the pressure can be several powers of ten off, so any etching, onset or end of growth there is unsure. Near or below the simulated amounts of O*, DFT's layers rebuild the face or react, so their saturation is unsure, and a real face may go on reacting.", "rev-vdW-DF2": 25.0, "r²SCAN+rVV10": 25.0, "optB88-vdW": 0.0, "RPBE": 0.0}, {"member": "Ru(cymene)(chd)", "note": "In the model all sites are alike, and each fragment and top has the best place that was found, so on this face every site can act as the step's edge, and the terraces have no paths of their own. As the precursor lands, a ligand already lets go of much of its hold on the metal, so its binding includes that, and its first barriers aren't those of the whole molecule. Whether a search finds such a form is partly chance, and can make similar precursors' binding differ by over 2 eV. The precursor's carbon has no sink in the model's main runs, so any that stays shuts the face, and limits the growth by assumption. A lack of deposition by the precursor alone, or a window's upper end, is therefore no sign that it's stable. In the other limit, if its carbon can also become graphite with no barrier, which may be too easy, the precursor alone first goes on depositing at 225 °C in rev-vdW-DF2. Only bare C atoms and chains become graphite, so any other fragments can jam the face, and delay that by over 100 K. RuO2 or RuO3 leaves as fast as its vapour pressure in the model allows at 550 to 650 °C in rev-vdW-DF2; 600 to 650 °C in r²SCAN+rVV10; 525 to 650 °C in optB88-vdW; 400 to 600 °C in RPBE. That rate is an upper bound, and the pressure can be several powers of ten off, so any etching, onset or end of growth there is unsure. Growth counts as self-limited at 550 °C in rev-vdW-DF2, though it's unlimited at a lower temperature. Only thresholds tell the two apart, so it may still rise in step with the dose. Up to 400 °C the film is etched as RuO4 in only some functionals (200 °C in RPBE), so that may be their error. Near or below the simulated amounts of O*, DFT's layers rebuild the face or react, so their saturation is unsure, and a real face may go on reacting.", "rev-vdW-DF2": 0.0, "r²SCAN+rVV10": 50.0, "optB88-vdW": 0.0, "RPBE": 0.0}, {"member": "Ru(dmbd)(CO)3", "note": "With shared crowding, 0 K. The precursor's own deposition leaves 50 K of rev-vdW-DF2's window if its carbon can also become graphite with no barrier. At 300 °C rev-vdW-DF2 favours solid C after Ru(dmbd)(CO)3, by 0.77 eV an atom; and RuO2 after O3, by 0.68 eV an atom. The model keeps such atoms on top, for another dose to remove, so a real film may be less pure, or that solid. In the model all sites are alike, and each fragment and top has the best place that was found, so on this face every site can act as the step's edge, and the terraces have no paths of their own. As the precursor lands, a ligand already lets go of much of its hold on the metal, so its binding includes that, and its first barriers aren't those of the whole molecule. Whether a search finds such a form is partly chance, and can make similar precursors' binding differ by over 2 eV. The precursor's carbon has no sink in the model's main runs, so any that stays shuts the face, and limits the growth by assumption. A lack of deposition by the precursor alone, or a window's upper end, is therefore no sign that it's stable. In the other limit, if its carbon can also become graphite with no barrier, which may be too easy, the precursor alone first goes on depositing at 200 °C in rev-vdW-DF2. Only bare C atoms and chains become graphite, so any other fragments can jam the face, and delay that by over 100 K. RuO2 or RuO3 leaves as fast as its vapour pressure in the model allows at 550 to 650 °C in rev-vdW-DF2; 600 to 650 °C in r²SCAN+rVV10; 525 to 650 °C in optB88-vdW; 400 to 600 °C in RPBE. That rate is an upper bound, and the pressure can be several powers of ten off, so any etching, onset or end of growth there is unsure. Growth counts as self-limited at 275 °C in RPBE, though it's unlimited at a lower temperature. Only thresholds tell the two apart, so it may still rise in step with the dose. At 175 °C in rev-vdW-DF2; 200 °C in r²SCAN+rVV10; 175 °C in optB88-vdW the cycles don't settle, but swing, and their mean is given. Such swings need the model's uniform layer, and may not be real. Up to 400 °C the film is etched as RuO4 in only some functionals (300 to 400 °C in RPBE), so that may be their error. Near or below the simulated amounts of O*, DFT's layers rebuild the face or react, so their saturation is unsure, and a real face may go on reacting.", "rev-vdW-DF2": 250.0, "r²SCAN+rVV10": 200.0, "optB88-vdW": 250.0, "RPBE": 25.0}, {"member": "Ru(dmpd)2", "note": "With shared crowding, 0 K. The precursor's own deposition leaves 0 K of rev-vdW-DF2's window if its carbon can also become graphite with no barrier. At 300 °C rev-vdW-DF2 favours solid C after Ru(dmpd)2, by 0.64 eV an atom; and RuO2 after O3, by 0.68 eV an atom. The model keeps such atoms on top, for another dose to remove, so a real film may be less pure, or that solid. In the model all sites are alike, and each fragment and top has the best place that was found, so on this face every site can act as the step's edge, and the terraces have no paths of their own. As the precursor lands, a ligand already lets go of much of its hold on the metal, so its binding includes that, and its first barriers aren't those of the whole molecule. Whether a search finds such a form is partly chance, and can make similar precursors' binding differ by over 2 eV. The precursor's carbon has no sink in the model's main runs, so any that stays shuts the face, and limits the growth by assumption. A lack of deposition by the precursor alone, or a window's upper end, is therefore no sign that it's stable. In the other limit, if its carbon can also become graphite with no barrier, which may be too easy, the precursor alone first goes on depositing at 175 °C in rev-vdW-DF2. Only bare C atoms and chains become graphite, so any other fragments can jam the face, and delay that by over 100 K. RuO2 or RuO3 leaves as fast as its vapour pressure in the model allows at 550 to 650 °C in rev-vdW-DF2; 600 to 650 °C in r²SCAN+rVV10; 525 to 650 °C in optB88-vdW; 400 to 600 °C in RPBE. That rate is an upper bound, and the pressure can be several powers of ten off, so any etching, onset or end of growth there is unsure. Up to 400 °C the film is etched as RuO4 in only some functionals (275 to 400 °C in RPBE), so that may be their error. Near or below the simulated amounts of O*, DFT's layers rebuild the face or react, so their saturation is unsure, and a real face may go on reacting.", "rev-vdW-DF2": 250.0, "r²SCAN+rVV10": 225.0, "optB88-vdW": 175.0, "RPBE": 100.0}, {"member": "Ru(tmm)(CO)3", "note": "With shared crowding, 0 K. The precursor's own deposition leaves 0 K of rev-vdW-DF2's window if its carbon can also become graphite with no barrier. At 275 °C rev-vdW-DF2 favours solid C after Ru(tmm)(CO)3, by 0.94 eV an atom; and RuO2 after O3, by 0.70 eV an atom. The model keeps such atoms on top, for another dose to remove, so a real film may be less pure, or that solid. In the model all sites are alike, and each fragment and top has the best place that was found, so on this face every site can act as the step's edge, and the terraces have no paths of their own. As the precursor lands, a ligand already lets go of much of its hold on the metal, so its binding includes that, and its first barriers aren't those of the whole molecule. Whether a search finds such a form is partly chance, and can make similar precursors' binding differ by over 2 eV. The precursor's carbon has no sink in the model's main runs, so any that stays shuts the face, and limits the growth by assumption. A lack of deposition by the precursor alone, or a window's upper end, is therefore no sign that it's stable. In the other limit, if its carbon can also become graphite with no barrier, which may be too easy, the precursor alone first goes on depositing at 125 °C in rev-vdW-DF2. Only bare C atoms and chains become graphite, so any other fragments can jam the face, and delay that by over 100 K. RuO2 or RuO3 leaves as fast as its vapour pressure in the model allows at 550 to 650 °C in rev-vdW-DF2; 600 to 650 °C in r²SCAN+rVV10; 525 to 650 °C in optB88-vdW; 400 to 600 °C in RPBE. That rate is an upper bound, and the pressure can be several powers of ten off, so any etching, onset or end of growth there is unsure. Up to 400 °C the film is etched as RuO4 in only some functionals (275 to 400 °C in RPBE), so that may be their error. Near or below the simulated amounts of O*, DFT's layers rebuild the face or react, so their saturation is unsure, and a real face may go on reacting.", "rev-vdW-DF2": 300.0, "r²SCAN+rVV10": 300.0, "optB88-vdW": 275.0, "RPBE": 75.0}, {"member": "RuCp2", "note": "With shared crowding, 0 K. The precursor's own deposition leaves 125 K of rev-vdW-DF2's window if its carbon can also become graphite with no barrier. At 300 °C rev-vdW-DF2 favours solid C after RuCp2, by 0.05 eV an atom; and RuO2 after O3, by 0.68 eV an atom. The model keeps such atoms on top, for another dose to remove, so a real film may be less pure, or that solid. In the model all sites are alike, and each fragment and top has the best place that was found, so on this face every site can act as the step's edge, and the terraces have no paths of their own. As the precursor lands, a ligand already lets go of much of its hold on the metal, so its binding includes that, and its first barriers aren't those of the whole molecule. Whether a search finds such a form is partly chance, and can make similar precursors' binding differ by over 2 eV. The precursor's carbon has no sink in the model's main runs, so any that stays shuts the face, and limits the growth by assumption. A lack of deposition by the precursor alone, or a window's upper end, is therefore no sign that it's stable. In the other limit, if its carbon can also become graphite with no barrier, which may be too easy, the precursor alone first goes on depositing at 300 °C in rev-vdW-DF2. Only bare C atoms and chains become graphite, so any other fragments can jam the face, and delay that by over 100 K. RuO2 or RuO3 leaves as fast as its vapour pressure in the model allows at 550 to 650 °C in rev-vdW-DF2; 600 to 650 °C in r²SCAN+rVV10; 525 to 650 °C in optB88-vdW; 400 to 600 °C in RPBE. That rate is an upper bound, and the pressure can be several powers of ten off, so any etching, onset or end of growth there is unsure. Up to 400 °C the film is etched as RuO4 in only some functionals (275 to 400 °C in RPBE), so that may be their error. Near or below the simulated amounts of O*, DFT's layers rebuild the face or react, so their saturation is unsure, and a real face may go on reacting.", "rev-vdW-DF2": 250.0, "r²SCAN+rVV10": 200.0, "optB88-vdW": 225.0, "RPBE": 75.0}], "agreement": {"margin": 25.0, "all methods but RPBE": {"on_each_member's_sign": {"agree": 10, "disagree": 0, "too_close_to_tell": 5}, "on_each_pair's_order": {"agree": 54, "disagree": 3, "too_close_to_tell": 48}}, "all methods": {"on_each_member's_sign": {"agree": 6, "disagree": 0, "too_close_to_tell": 9}, "on_each_pair's_order": {"agree": 32, "disagree": 5, "too_close_to_tell": 68}}, "r²SCAN+rVV10 against rev-vdW-DF2": {"on_each_member's_sign": {"agree": 11, "disagree": 0, "too_close_to_tell": 4}, "on_each_pair's_order": {"agree": 59, "disagree": 2, "too_close_to_tell": 44}, "mean_difference": -1.67, "mean_absolute_difference_as_percent_of_the_mean_size": 14.4, "mean_absolute_difference_in_changes_between_members_as_percent_of_their_mean_size": 32.3}, "optB88-vdW against rev-vdW-DF2": {"on_each_member's_sign": {"agree": 10, "disagree": 0, "too_close_to_tell": 5}, "on_each_pair's_order": {"agree": 64, "disagree": 0, "too_close_to_tell": 41}, "mean_difference": -28.3, "mean_absolute_difference_as_percent_of_the_mean_size": 16.3, "mean_absolute_difference_in_changes_between_members_as_percent_of_their_mean_size": 29.0}, "RPBE against rev-vdW-DF2": {"on_each_member's_sign": {"agree": 6, "disagree": 0, "too_close_to_tell": 9}, "on_each_pair's_order": {"agree": 42, "disagree": 0, "too_close_to_tell": 63}, "mean_difference": -137.0, "mean_absolute_difference_as_percent_of_the_mean_size": 80.8, "mean_absolute_difference_in_changes_between_members_as_percent_of_their_mean_size": 84.7}}}]}